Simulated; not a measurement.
{"series": "Thermal ALD on Ir(211) with O3", "what_changes": "the metal's precursor", "about": "These values are gathered from the members' own records, and the series may have further members that aren't given here. A pair of members is compared in the methods that have both. The methods disagree on it if two put it in opposite orders, each by more than any stated margin, and it's otherwise too close to tell if one is within that margin. Signs are counted likewise. A percentage is null where the mean size is within the margin. Agreement between methods doesn't show that they're right.", "quantities": [{"quantity": "the lowest temperature at which the film grows, limited or not, in K", "methods_and_checks": ["Our own mean-field simulations of thermal ALD on one face of the film, every 25 °C from 50 to 650 °C, with rate constants from plane-wave DFT: rev-vdW-DF2's structures and vibrations, and each functional's single points. Doses are 10 Pa of the precursor for 2 s and 100 Pa of each co-reactant for 10 s. optB88-vdW is close kin to rev-vdW-DF2, and RPBE has no dispersion, which can give a molecule a false barrier to landing. The model has only the film's own surface and buries free carbon only where a quantity says so, so it can miss the decomposition that ends a real window. It assumes that by-products never return, so that an uphill cycle can run, that a dose of Si or B limits itself, and that just one layer of a compound film can react in a cycle, and mixes freely. It also assumes that H and a co-reactant's own species don't crowd the precursor's, though in DFT's layers they do. Many windows rest on that, so a note gives rev-vdW-DF2's value with shared crowding where it differs. Each cycle has its own list of steps, whose choice can change a carbon-bearing precursor's growth hundreds of times, and decide whether there is any. A full layer can jam, since a step's products need their whole size in it, which can give a false lack of growth. Growth can be very sensitive to those sizes: making one residue 7% smaller cut one cycle's a hundredfold, and giving fragments that differ only in H their own sizes, in place of one, moved some onsets by over 200 K, in several functionals alike. Growth counts as the film's where it's near its composition, the precursor doesn't go on depositing with its residues, and no one foreign solid stays favoured, with over one atom a nm² of its foreign elements on the face, through all the doses (in unlimited growth, the precursor's) of the last cycle, or of most of the last ones where they swing. One usually is after some dose, so a real film may be impure. Growth doesn't count as self-limited where a longer dose of the precursor, or of a co-reactant with Al or Zn, was found to raise the deposit steeply, to several layers. All four functionals put every checked deposition from a halide, a carbonyl or RuO4 too far uphill, by about half of its enthalpy's mean size, so a lack of growth, or etching, may be false even where they agree. This model missed our pass mark against published processes (70% of each outcome right, and temperatures within 50 K, better than guessing their median and 75% in order). So did an earlier version, whose cases guided its changes. It ran at its own doses, on flat faces, and is fitted to no case, but wasn't built blind to any. Growth counted, self-limited or not, at any temperature that the paper tried, unless one foreign solid stayed favoured. The figures are rev-vdW-DF2's. Its new cases are too few for a pass. Of 6 processes that grew the metal, it grew it in 3, but all of those are just old cases with one more dose. In 6 that grew an oxide or a nitride, it grew no metal, but nothing else either. For 7 precursors, its temperatures of decomposition were a mean 219 K from the published ones (42% of the absolute temperature; +162 K with its sign), or 120 K (23%; +40 K) if their carbon can become graphite, against 85 K for guessing their median. Many of the published ones are only upper bounds, and one is disputed. On the old cases, which are no test of the changes, it grew the metal in 19 of the 24 that did (RPBE in 4, and rev-vdW-DF2 in 2 if every adsorbate crowds every other), and wrongly in 3 of the 11 that didn't. It was off by 78 K (16%; +58 K) in 18 lowest reported temperatures of growth, against 47 K for guessing, and by 267 K (50%; +255 K) in 8 of decomposition, or 126 K (24%; +37 K) with graphite, against 86 K. Temperatures outside 50 to 650 °C count as those ends, and without graphite 9 of the 15 precursors didn't decompose below 650 °C. Most of the processes that grew the metal burn the ligands of Ru, Rh or Ir, and none confirms the model's growth from a chloride, or of a silicide or an aluminide. The model also missed our pass mark on published processes for Co, Cu, Ni, Pt, W and four nitrides, with no silicide or aluminide among them. They were listed beforehand, but the model was then changed after runs on closely related cycles, and a few weren't calculated. In rev-vdW-DF2 it grew the metal in 13 of 15 that did (7 if every adsorbate crowds every other, and 4 in RPBE), though two of those were only a Cu precursor's own decomposition. The count stayed at 13 until more of nitrogen's steps were added, which made it 14, but that came after these results had been seen, so the gain is no test. It grew the metal in just 2 of 12 more that had been set aside as poorer tests. It grew a conducting nitride in 2 of 10 that did, and only from 450 °C. Of 28 that gave an oxide, another nitride or nothing, it wrongly grew the conductor in 11 (4 with that crowding), and nothing in 14. With O₂ or O₃ as the only co-reactant, all 12 processes of Co, Cu, Ni and W really gave oxides, but it gave the metal in 7. It was off by a mean 122 K (23% of the absolute temperature; +89 K with its sign) in 11 lowest reported temperatures of growth, most of all on the nitrides, against 79 K for guessing their median. In 11 temperatures of decomposition, many only bounds and none on Cu or Ni, it was off by 264 K (51%; +264 K), or 135 K (26%; +84 K) with graphite, against 66 K. Those figures count as 650 °C the 2 that didn't grow below that, and the 7 that didn't decompose (1 with graphite)."], "members": [{"member": "Ir(C2H4)2(acac)", "note": "None up to 923 K in RPBE. With shared crowding, 648 K. How much of it would form wasn't calculated. At 300 °C rev-vdW-DF2 favours solid C after Ir(C2H4)2(acac), by 1.05 eV an atom; and IrO2 after O3, by 1.06 eV an atom. The model keeps such atoms on top, for another dose to remove, so a real film may be less pure, or that solid. In the model all sites are alike, and each fragment and top has the best place that was found, so on this face every site can act as the step's edge, and the terraces have no paths of their own. The precursor's carbon has no sink in the model's main runs, so any that stays shuts the face, and limits the growth by assumption. A lack of deposition by the precursor alone, or a window's upper end, is therefore no sign that it's stable. In the other limit, if its carbon can also become graphite with no barrier, which may be too easy, the precursor alone first goes on depositing at 200 °C in rev-vdW-DF2. Only bare C atoms and chains become graphite, so any other fragments can jam the face, and delay that by over 100 K. IrO2 or IrO3 leaves as fast as its vapour pressure in the model allows at 325 and 400 to 650 °C in rev-vdW-DF2; 500 to 650 °C in r²SCAN+rVV10; 325 to 650 °C in optB88-vdW; 75 °C in RPBE. That rate is an upper bound, and the pressure can be several powers of ten off, so any etching, onset or end of growth there is unsure. Up to 400 °C the film is etched as IrO3 in only some functionals (400 °C in rev-vdW-DF2; 50 to 400 °C in RPBE), so that may be their error. At 50 °C that gas's vapour pressure is about 1e-21 Pa in rev-vdW-DF2, 1e-30 Pa in r²SCAN+rVV10, 1e-22 Pa in optB88-vdW and 1e2 Pa in RPBE. In rev-vdW-DF2 at 50 to 100 and 175 to 475 °C the cycles leave over 1.5 units of adsorbed oxide on each nm². It's crowded by its footprint, a rough rule on which the growth can depend strongly.", "rev-vdW-DF2": 473.0, "r²SCAN+rVV10": 473.0, "optB88-vdW": 498.0}, {"member": "Ir(C2H4)2Cp", "note": "None up to 923 K in RPBE. With shared crowding, none. At 325 °C rev-vdW-DF2 favours solid C after Ir(C2H4)2Cp, by 0.95 eV an atom; and IrO2 after O3, by 1.00 eV an atom. The model keeps such atoms on top, for another dose to remove, so a real film may be less pure, or that solid. In the model all sites are alike, and each fragment and top has the best place that was found, so on this face every site can act as the step's edge, and the terraces have no paths of their own. As the precursor lands, a ligand already lets go of much of its hold on the metal, so its binding includes that, and its first barriers aren't those of the whole molecule. Whether a search finds such a form is partly chance, and can make similar precursors' binding differ by over 2 eV. The precursor's carbon has no sink in the model's main runs, so any that stays shuts the face, and limits the growth by assumption. A lack of deposition by the precursor alone, or a window's upper end, is therefore no sign that it's stable. In the other limit, if its carbon can also become graphite with no barrier, which may be too easy, the precursor alone first goes on depositing at 400 °C in rev-vdW-DF2. Only bare C atoms and chains become graphite, so any other fragments can jam the face, and delay that by over 100 K. IrO2 or IrO3 leaves as fast as its vapour pressure in the model allows at 325 and 400 to 650 °C in rev-vdW-DF2; 500 to 650 °C in r²SCAN+rVV10; 325 to 650 °C in optB88-vdW; 75 °C in RPBE. That rate is an upper bound, and the pressure can be several powers of ten off, so any etching, onset or end of growth there is unsure. At 225 °C in optB88-vdW the cycles don't settle, but swing, and their mean is given. Such swings need the model's uniform layer, and may not be real. Up to 400 °C the film is etched as IrO3 in only some functionals (400 °C in rev-vdW-DF2; 50 to 400 °C in RPBE), so that may be their error. At 50 °C that gas's vapour pressure is about 1e-21 Pa in rev-vdW-DF2, 1e-30 Pa in r²SCAN+rVV10, 1e-22 Pa in optB88-vdW and 1e2 Pa in RPBE. In rev-vdW-DF2 at 50 to 100 and 175 to 475 °C the cycles leave over 1.5 units of adsorbed oxide on each nm². It's crowded by its footprint, a rough rule on which the growth can depend strongly. Near or below the simulated amounts of O*, DFT's layers rebuild the face or react, so their saturation is unsure, and a real face may go on reacting.", "rev-vdW-DF2": 548.0, "r²SCAN+rVV10": 648.0, "optB88-vdW": 523.0}, {"member": "Ir(CH2CHCH2)(CO)3", "note": "None up to 923 K in optB88-vdW and RPBE. Perhaps lower in r²SCAN+rVV10. With shared crowding, none. The cycles already deposit from 323 K in rev-vdW-DF2 (solid C) and 323 K in optB88-vdW (solid C), and only the favouring of that solid keeps this from counting. How much of it would form wasn't calculated. At 250 °C, in most or all of the last cycles, rev-vdW-DF2 favours solid C after Ir(CH2CHCH2)(CO)3, by 1.16 eV an atom; and IrO2 after O3, by 1.14 eV an atom. The model keeps such atoms on top, for another dose to remove, so a real film may be less pure, or that solid. In the model all sites are alike, and each fragment and top has the best place that was found, so on this face every site can act as the step's edge, and the terraces have no paths of their own. As the precursor lands, a ligand already lets go of much of its hold on the metal, so its binding includes that, and its first barriers aren't those of the whole molecule. Whether a search finds such a form is partly chance, and can make similar precursors' binding differ by over 2 eV. The precursor's carbon has no sink in the model's main runs, so any that stays shuts the face, and limits the growth by assumption. A lack of deposition by the precursor alone, or a window's upper end, is therefore no sign that it's stable. In the other limit, if its carbon can also become graphite with no barrier, which may be too easy, the precursor alone first goes on depositing at 50 °C in rev-vdW-DF2. Only bare C atoms and chains become graphite, so any other fragments can jam the face, and delay that by over 100 K. IrO2 or IrO3 leaves as fast as its vapour pressure in the model allows at 325 and 400 to 650 °C in rev-vdW-DF2; 500 to 650 °C in r²SCAN+rVV10; 325 to 650 °C in optB88-vdW; 75 °C in RPBE. That rate is an upper bound, and the pressure can be several powers of ten off, so any etching, onset or end of growth there is unsure. Growth counts as self-limited at 175 to 250 °C in rev-vdW-DF2; 175 to 250 °C in optB88-vdW, though it's unlimited at a lower temperature. Only thresholds tell the two apart, so it may still rise in step with the dose. At 225 °C in rev-vdW-DF2; 250 °C in r²SCAN+rVV10 the cycles don't settle, but swing, and their mean is given. Such swings need the model's uniform layer, and may not be real. Up to 400 °C the film is etched as IrO3 in only some functionals (50 to 400 °C in RPBE), so that may be their error. At 50 °C that gas's vapour pressure is about 1e-21 Pa in rev-vdW-DF2, 1e-30 Pa in r²SCAN+rVV10, 1e-22 Pa in optB88-vdW and 1e2 Pa in RPBE. In rev-vdW-DF2 at 50 to 100 and 175 to 475 °C the cycles leave over 1.5 units of adsorbed oxide on each nm². It's crowded by its footprint, a rough rule on which the growth can depend strongly. Near or below the simulated amounts of O*, DFT's layers rebuild the face or react, so their saturation is unsure, and a real face may go on reacting.", "rev-vdW-DF2": 498.0, "r²SCAN+rVV10": 323.0}, {"member": "Ir(CH2CHCH2)3", "note": "None up to 923 K in RPBE. With shared crowding, none. The cycles already deposit from 498 K in rev-vdW-DF2 (solid IrO2), and only the favouring of that solid keeps this from counting. How much of it would form wasn't calculated. At 275 °C rev-vdW-DF2 favours solid C after Ir(CH2CHCH2)3, by 1.13 eV an atom; and IrO2 after O3, by 1.11 eV an atom. The model keeps such atoms on top, for another dose to remove, so a real film may be less pure, or that solid. In the model all sites are alike, and each fragment and top has the best place that was found, so on this face every site can act as the step's edge, and the terraces have no paths of their own. As the precursor lands, a ligand already lets go of much of its hold on the metal, so its binding includes that, and its first barriers aren't those of the whole molecule. Whether a search finds such a form is partly chance, and can make similar precursors' binding differ by over 2 eV. The precursor's carbon has no sink in the model's main runs, so any that stays shuts the face, and limits the growth by assumption. A lack of deposition by the precursor alone, or a window's upper end, is therefore no sign that it's stable. In the other limit, if its carbon can also become graphite with no barrier, which may be too easy, the precursor alone first goes on depositing at 50 °C in rev-vdW-DF2. Only bare C atoms and chains become graphite, so any other fragments can jam the face, and delay that by over 100 K. IrO2 or IrO3 leaves as fast as its vapour pressure in the model allows at 325 and 400 to 650 °C in rev-vdW-DF2; 500 to 650 °C in r²SCAN+rVV10; 325 to 650 °C in optB88-vdW; 75 °C in RPBE. That rate is an upper bound, and the pressure can be several powers of ten off, so any etching, onset or end of growth there is unsure. Growth counts as self-limited at 325 °C in r²SCAN+rVV10; 300 °C in optB88-vdW, though it's unlimited at a lower temperature. Only thresholds tell the two apart, so it may still rise in step with the dose. At 250 °C in rev-vdW-DF2; 250 to 275 °C in r²SCAN+rVV10; 250 °C in optB88-vdW the cycles don't settle, but swing, and their mean is given. Such swings need the model's uniform layer, and may not be real. Up to 400 °C the film is etched as IrO3 in only some functionals (50 to 400 °C in RPBE), so that may be their error. At 50 °C that gas's vapour pressure is about 1e-21 Pa in rev-vdW-DF2, 1e-30 Pa in r²SCAN+rVV10, 1e-22 Pa in optB88-vdW and 1e2 Pa in RPBE. In rev-vdW-DF2 at 50 to 100 and 175 to 475 °C the cycles leave over 1.5 units of adsorbed oxide on each nm². It's crowded by its footprint, a rough rule on which the growth can depend strongly. Near or below the simulated amounts of O*, DFT's layers rebuild the face or react, so their saturation is unsure, and a real face may go on reacting.", "rev-vdW-DF2": 523.0, "r²SCAN+rVV10": 523.0, "optB88-vdW": 523.0}, {"member": "Ir(CH2CHCHCH2)Cp", "note": "None up to 923 K in RPBE. With shared crowding, none. At 325 °C rev-vdW-DF2 favours solid C after Ir(CH2CHCHCH2)Cp, by 0.89 eV an atom; and IrO2 after O3, by 1.00 eV an atom. The model keeps such atoms on top, for another dose to remove, so a real film may be less pure, or that solid. In the model all sites are alike, and each fragment and top has the best place that was found, so on this face every site can act as the step's edge, and the terraces have no paths of their own. As the precursor lands, a ligand already lets go of much of its hold on the metal, so its binding includes that, and its first barriers aren't those of the whole molecule. Whether a search finds such a form is partly chance, and can make similar precursors' binding differ by over 2 eV. The precursor's carbon has no sink in the model's main runs, so any that stays shuts the face, and limits the growth by assumption. A lack of deposition by the precursor alone, or a window's upper end, is therefore no sign that it's stable. In the other limit, if its carbon can also become graphite with no barrier, which may be too easy, the precursor alone first goes on depositing at 375 °C in rev-vdW-DF2. Only bare C atoms and chains become graphite, so any other fragments can jam the face, and delay that by over 100 K. IrO2 or IrO3 leaves as fast as its vapour pressure in the model allows at 325 and 400 to 650 °C in rev-vdW-DF2; 500 to 650 °C in r²SCAN+rVV10; 325 to 650 °C in optB88-vdW; 75 °C in RPBE. That rate is an upper bound, and the pressure can be several powers of ten off, so any etching, onset or end of growth there is unsure. Up to 400 °C the film is etched as IrO3 in only some functionals (400 °C in rev-vdW-DF2; 50 to 400 °C in RPBE), so that may be their error. At 50 °C that gas's vapour pressure is about 1e-21 Pa in rev-vdW-DF2, 1e-30 Pa in r²SCAN+rVV10, 1e-22 Pa in optB88-vdW and 1e2 Pa in RPBE. In rev-vdW-DF2 at 50 to 100 and 150 to 475 °C the cycles leave over 1.5 units of adsorbed oxide on each nm². It's crowded by its footprint, a rough rule on which the growth can depend strongly. Near or below the simulated amounts of O*, DFT's layers rebuild the face or react, so their saturation is unsure, and a real face may go on reacting.", "rev-vdW-DF2": 548.0, "optB88-vdW": 473.0}, {"member": "Ir(EtCp)(chd)", "note": "None up to 923 K in optB88-vdW and RPBE. With shared crowding, none. How much of it would form wasn't calculated. In the model all sites are alike, and each fragment and top has the best place that was found, so on this face every site can act as the step's edge, and the terraces have no paths of their own. As the precursor lands, a ligand already lets go of much of its hold on the metal, so its binding includes that, and its first barriers aren't those of the whole molecule. Whether a search finds such a form is partly chance, and can make similar precursors' binding differ by over 2 eV. The precursor's carbon has no sink in the model's main runs, so any that stays shuts the face, and limits the growth by assumption. A lack of deposition by the precursor alone, or a window's upper end, is therefore no sign that it's stable. In the other limit, if its carbon can also become graphite with no barrier, which may be too easy, the precursor alone first goes on depositing at 50 °C in rev-vdW-DF2. Only bare C atoms and chains become graphite, so any other fragments can jam the face, and delay that by over 100 K. IrO2 or IrO3 leaves as fast as its vapour pressure in the model allows at 325 and 400 to 650 °C in rev-vdW-DF2; 500 to 650 °C in r²SCAN+rVV10; 325 to 650 °C in optB88-vdW; 75 °C in RPBE. That rate is an upper bound, and the pressure can be several powers of ten off, so any etching, onset or end of growth there is unsure. At 200 °C in optB88-vdW the cycles don't settle, but swing, and their mean is given. Such swings need the model's uniform layer, and may not be real. Up to 400 °C the film is etched as IrO3 in only some functionals (400 °C in rev-vdW-DF2; 400 °C in optB88-vdW; 50 to 400 °C in RPBE), so that may be their error. At 50 °C that gas's vapour pressure is about 1e-21 Pa in rev-vdW-DF2, 1e-30 Pa in r²SCAN+rVV10, 1e-22 Pa in optB88-vdW and 1e2 Pa in RPBE. In rev-vdW-DF2 at 50 to 100 and 175 to 475 °C the cycles leave over 1.5 units of adsorbed oxide on each nm². It's crowded by its footprint, a rough rule on which the growth can depend strongly. Near or below the simulated amounts of O*, DFT's layers rebuild the face or react, so their saturation is unsure, and a real face may go on reacting."}, {"member": "Ir(EtCp)(cod)", "note": "None up to 923 K in RPBE. With shared crowding, none. At 375 °C rev-vdW-DF2 favours solid C after Ir(EtCp)(cod), by 0.73 eV an atom; and IrO2 after O3, by 0.92 eV an atom. The model keeps such atoms on top, for another dose to remove, so a real film may be less pure, or that solid. In the model all sites are alike, and each fragment and top has the best place that was found, so on this face every site can act as the step's edge, and the terraces have no paths of their own. As the precursor lands, a ligand already lets go of much of its hold on the metal, so its binding includes that, and its first barriers aren't those of the whole molecule. Whether a search finds such a form is partly chance, and can make similar precursors' binding differ by over 2 eV. The precursor's carbon has no sink in the model's main runs, so any that stays shuts the face, and limits the growth by assumption. A lack of deposition by the precursor alone, or a window's upper end, is therefore no sign that it's stable. In the other limit, if its carbon can also become graphite with no barrier, which may be too easy, the precursor alone first goes on depositing at 375 °C in rev-vdW-DF2. Only bare C atoms and chains become graphite, so any other fragments can jam the face, and delay that by over 100 K. IrO2 or IrO3 leaves as fast as its vapour pressure in the model allows at 325 and 400 to 650 °C in rev-vdW-DF2; 500 to 650 °C in r²SCAN+rVV10; 325 to 350 and 400 to 650 °C in optB88-vdW; 75 °C in RPBE. That rate is an upper bound, and the pressure can be several powers of ten off, so any etching, onset or end of growth there is unsure. At 150 and 375 °C in r²SCAN+rVV10; 225 °C in optB88-vdW the cycles don't settle, but swing, and their mean is given. Such swings need the model's uniform layer, and may not be real. Up to 400 °C the film is etched as IrO3 in only some functionals (400 °C in rev-vdW-DF2; 400 °C in optB88-vdW; 50 to 400 °C in RPBE), so that may be their error. At 50 °C that gas's vapour pressure is about 1e-21 Pa in rev-vdW-DF2, 1e-30 Pa in r²SCAN+rVV10, 1e-22 Pa in optB88-vdW and 1e2 Pa in RPBE. In rev-vdW-DF2 at 50 to 75, 125 and 175 to 475 °C the cycles leave over 1.5 units of adsorbed oxide on each nm². It's crowded by its footprint, a rough rule on which the growth can depend strongly. Near or below the simulated amounts of O*, DFT's layers rebuild the face or react, so their saturation is unsure, and a real face may go on reacting.", "rev-vdW-DF2": 623.0, "r²SCAN+rVV10": 648.0, "optB88-vdW": 623.0}, {"member": "Ir(MeCp)(chd)", "note": "None up to 923 K in optB88-vdW and RPBE. With shared crowding, none. How much of it would form wasn't calculated. At 350 °C rev-vdW-DF2 favours solid C after Ir(MeCp)(chd), by 0.75 eV an atom; and IrO2 after O3, by 0.96 eV an atom. The model keeps such atoms on top, for another dose to remove, so a real film may be less pure, or that solid. In the model all sites are alike, and each fragment and top has the best place that was found, so on this face every site can act as the step's edge, and the terraces have no paths of their own. As the precursor lands, a ligand already lets go of much of its hold on the metal, so its binding includes that, and its first barriers aren't those of the whole molecule. Whether a search finds such a form is partly chance, and can make similar precursors' binding differ by over 2 eV. The precursor's carbon has no sink in the model's main runs, so any that stays shuts the face, and limits the growth by assumption. A lack of deposition by the precursor alone, or a window's upper end, is therefore no sign that it's stable. In the other limit, if its carbon can also become graphite with no barrier, which may be too easy, the precursor alone first goes on depositing at 75 °C in rev-vdW-DF2. Only bare C atoms and chains become graphite, so any other fragments can jam the face, and delay that by over 100 K. IrO2 or IrO3 leaves as fast as its vapour pressure in the model allows at 325 and 400 to 650 °C in rev-vdW-DF2; 500 to 650 °C in r²SCAN+rVV10; 325 to 650 °C in optB88-vdW; 75 °C in RPBE. That rate is an upper bound, and the pressure can be several powers of ten off, so any etching, onset or end of growth there is unsure. Growth counts as self-limited at 325 °C in rev-vdW-DF2; 525 to 600 °C in r²SCAN+rVV10, though it's unlimited at a lower temperature. Only thresholds tell the two apart, so it may still rise in step with the dose. At 375 °C in r²SCAN+rVV10, where no growth is given, Ir starts to deposit within 200 more cycles, though perhaps not as the pure film. A functional was run so long at one temperature at most, so growth may start late at others too. At 275 °C in optB88-vdW the cycles don't settle, but swing, and their mean is given. Such swings need the model's uniform layer, and may not be real. Up to 400 °C the film is etched as IrO3 in only some functionals (50 to 400 °C in RPBE), so that may be their error. At 50 °C that gas's vapour pressure is about 1e-21 Pa in rev-vdW-DF2, 1e-30 Pa in r²SCAN+rVV10, 1e-22 Pa in optB88-vdW and 1e2 Pa in RPBE. In rev-vdW-DF2 at 50 to 75 and 150 to 475 °C the cycles leave over 1.5 units of adsorbed oxide on each nm². It's crowded by its footprint, a rough rule on which the growth can depend strongly. Near or below the simulated amounts of O*, DFT's layers rebuild the face or react, so their saturation is unsure, and a real face may go on reacting."}, {"member": "Ir(MeCp)(cod)", "note": "None up to 923 K in RPBE. With shared crowding, none. The cycles already deposit from 473 K in optB88-vdW (solid IrO2), and only the favouring of that solid keeps this from counting. How much of it would form wasn't calculated. At 300 °C rev-vdW-DF2 favours solid C after Ir(MeCp)(cod), by 0.86 eV an atom; and IrO2 after O3, by 1.06 eV an atom. The model keeps such atoms on top, for another dose to remove, so a real film may be less pure, or that solid. In the model all sites are alike, and each fragment and top has the best place that was found, so on this face every site can act as the step's edge, and the terraces have no paths of their own. As the precursor lands, a ligand already lets go of much of its hold on the metal, so its binding includes that, and its first barriers aren't those of the whole molecule. Whether a search finds such a form is partly chance, and can make similar precursors' binding differ by over 2 eV. The precursor's carbon has no sink in the model's main runs, so any that stays shuts the face, and limits the growth by assumption. A lack of deposition by the precursor alone, or a window's upper end, is therefore no sign that it's stable. In the other limit, if its carbon can also become graphite with no barrier, which may be too easy, the precursor alone first goes on depositing at 375 °C in rev-vdW-DF2. Only bare C atoms and chains become graphite, so any other fragments can jam the face, and delay that by over 100 K. IrO2 or IrO3 leaves as fast as its vapour pressure in the model allows at 325 and 400 to 650 °C in rev-vdW-DF2; 500 to 650 °C in r²SCAN+rVV10; 325 to 650 °C in optB88-vdW; 75 °C in RPBE. That rate is an upper bound, and the pressure can be several powers of ten off, so any etching, onset or end of growth there is unsure. At 275 °C in r²SCAN+rVV10; 200 °C in optB88-vdW the cycles don't settle, but swing, and their mean is given. Such swings need the model's uniform layer, and may not be real. Up to 400 °C the film is etched as IrO3 in only some functionals (400 °C in rev-vdW-DF2; 400 °C in optB88-vdW; 50 to 400 °C in RPBE), so that may be their error. At 50 °C that gas's vapour pressure is about 1e-21 Pa in rev-vdW-DF2, 1e-30 Pa in r²SCAN+rVV10, 1e-22 Pa in optB88-vdW and 1e2 Pa in RPBE. In rev-vdW-DF2 at 50 to 75, 125, 175 to 225 and 325 to 475 °C the cycles leave over 1.5 units of adsorbed oxide on each nm². It's crowded by its footprint, a rough rule on which the growth can depend strongly. Near or below the simulated amounts of O*, DFT's layers rebuild the face or react, so their saturation is unsure, and a real face may go on reacting.", "r²SCAN+rVV10": 473.0, "optB88-vdW": 498.0}, {"member": "Ir(acac)(CO)2", "note": "None up to 923 K in RPBE. With shared crowding, 648 K. The cycles already deposit from 498 K in optB88-vdW (solid IrO2), and only the favouring of that solid keeps this from counting. How much of it would form wasn't calculated. At 300 °C rev-vdW-DF2 favours solid C after Ir(acac)(CO)2, by 1.11 eV an atom; and IrO2 after O3, by 1.06 eV an atom. The model keeps such atoms on top, for another dose to remove, so a real film may be less pure, or that solid. In the model all sites are alike, and each fragment and top has the best place that was found, so on this face every site can act as the step's edge, and the terraces have no paths of their own. As the precursor lands, a ligand already lets go of much of its hold on the metal, so its binding includes that, and its first barriers aren't those of the whole molecule. Whether a search finds such a form is partly chance, and can make similar precursors' binding differ by over 2 eV. The precursor's carbon has no sink in the model's main runs, so any that stays shuts the face, and limits the growth by assumption. A lack of deposition by the precursor alone, or a window's upper end, is therefore no sign that it's stable. In the other limit, if its carbon can also become graphite with no barrier, which may be too easy, the precursor alone first goes on depositing at 200 °C in rev-vdW-DF2. Only bare C atoms and chains become graphite, so any other fragments can jam the face, and delay that by over 100 K. IrO2 or IrO3 leaves as fast as its vapour pressure in the model allows at 325 and 400 to 650 °C in rev-vdW-DF2; 500 to 650 °C in r²SCAN+rVV10; 325 to 650 °C in optB88-vdW; 75 °C in RPBE. That rate is an upper bound, and the pressure can be several powers of ten off, so any etching, onset or end of growth there is unsure. Up to 400 °C the film is etched as IrO3 in only some functionals (400 °C in rev-vdW-DF2; 50 to 400 °C in RPBE), so that may be their error. At 50 °C that gas's vapour pressure is about 1e-21 Pa in rev-vdW-DF2, 1e-30 Pa in r²SCAN+rVV10, 1e-22 Pa in optB88-vdW and 1e2 Pa in RPBE. In rev-vdW-DF2 at 50 to 100 and 150 to 475 °C the cycles leave over 1.5 units of adsorbed oxide on each nm². It's crowded by its footprint, a rough rule on which the growth can depend strongly.", "rev-vdW-DF2": 473.0, "r²SCAN+rVV10": 473.0, "optB88-vdW": 523.0}, {"member": "Ir(acac)3", "note": "None up to 923 K in RPBE. With shared crowding, none. At 300 °C rev-vdW-DF2 favours solid C after Ir(acac)3, by 0.64 eV an atom; and IrO2 after O3, by 1.06 eV an atom. The model keeps such atoms on top, for another dose to remove, so a real film may be less pure, or that solid. In the model all sites are alike, and each fragment and top has the best place that was found, so on this face every site can act as the step's edge, and the terraces have no paths of their own. The precursor's carbon has no sink in the model's main runs, so any that stays shuts the face, and limits the growth by assumption. A lack of deposition by the precursor alone, or a window's upper end, is therefore no sign that it's stable. In the other limit, if its carbon can also become graphite with no barrier, which may be too easy, the precursor alone first goes on depositing at 250 °C in rev-vdW-DF2. Only bare C atoms and chains become graphite, so any other fragments can jam the face, and delay that by over 100 K. IrO2 or IrO3 leaves as fast as its vapour pressure in the model allows at 325 and 400 to 650 °C in rev-vdW-DF2; 500 to 650 °C in r²SCAN+rVV10; 325 to 650 °C in optB88-vdW; 75 °C in RPBE. That rate is an upper bound, and the pressure can be several powers of ten off, so any etching, onset or end of growth there is unsure. Up to 400 °C the film is etched as IrO3 in only some functionals (400 °C in rev-vdW-DF2; 400 °C in optB88-vdW; 50 to 400 °C in RPBE), so that may be their error. At 50 °C that gas's vapour pressure is about 1e-21 Pa in rev-vdW-DF2, 1e-30 Pa in r²SCAN+rVV10, 1e-22 Pa in optB88-vdW and 1e2 Pa in RPBE. In rev-vdW-DF2 at 50 to 75 and 150 to 475 °C the cycles leave over 1.5 units of adsorbed oxide on each nm². It's crowded by its footprint, a rough rule on which the growth can depend strongly. Near or below the simulated amounts of O*, DFT's layers rebuild the face or react, so their saturation is unsure, and a real face may go on reacting.", "rev-vdW-DF2": 473.0, "optB88-vdW": 498.0}, {"member": "Ir(cod)Cp", "note": "None up to 923 K in RPBE. With shared crowding, none. At 325 °C rev-vdW-DF2 favours solid C after Ir(cod)Cp, by 1.30 eV an atom; and IrO2 after O3, by 1.00 eV an atom. The model keeps such atoms on top, for another dose to remove, so a real film may be less pure, or that solid. In the model all sites are alike, and each fragment and top has the best place that was found, so on this face every site can act as the step's edge, and the terraces have no paths of their own. As the precursor lands, a ligand already lets go of much of its hold on the metal, so its binding includes that, and its first barriers aren't those of the whole molecule. Whether a search finds such a form is partly chance, and can make similar precursors' binding differ by over 2 eV. The precursor's carbon has no sink in the model's main runs, so any that stays shuts the face, and limits the growth by assumption. A lack of deposition by the precursor alone, or a window's upper end, is therefore no sign that it's stable. In the other limit, if its carbon can also become graphite with no barrier, which may be too easy, the precursor alone first goes on depositing at 400 °C in rev-vdW-DF2. Only bare C atoms and chains become graphite, so any other fragments can jam the face, and delay that by over 100 K. IrO2 or IrO3 leaves as fast as its vapour pressure in the model allows at 325 and 400 to 650 °C in rev-vdW-DF2; 500 to 650 °C in r²SCAN+rVV10; 325 to 650 °C in optB88-vdW; 75 °C in RPBE. That rate is an upper bound, and the pressure can be several powers of ten off, so any etching, onset or end of growth there is unsure. At 250 to 300 °C in rev-vdW-DF2; 150 °C in r²SCAN+rVV10 the cycles don't settle, but swing, and their mean is given. Such swings need the model's uniform layer, and may not be real. Up to 400 °C the film is etched as IrO3 in only some functionals (400 °C in rev-vdW-DF2; 50 to 400 °C in RPBE), so that may be their error. At 50 °C that gas's vapour pressure is about 1e-21 Pa in rev-vdW-DF2, 1e-30 Pa in r²SCAN+rVV10, 1e-22 Pa in optB88-vdW and 1e2 Pa in RPBE. In rev-vdW-DF2 at 50 to 75, 125 to 275 and 350 to 475 °C the cycles leave over 1.5 units of adsorbed oxide on each nm². It's crowded by its footprint, a rough rule on which the growth can depend strongly.", "rev-vdW-DF2": 523.0, "optB88-vdW": 498.0}, {"member": "Ir(hfac)(CO)2", "note": "None up to 923 K in RPBE. At 375 °C rev-vdW-DF2 favours solid C after Ir(hfac)(CO)2, by 0.21 eV an atom; and IrO2 after O3, by 0.92 eV an atom. The model keeps such atoms on top, for another dose to remove, so a real film may be less pure, or that solid. In the model all sites are alike, and each fragment and top has the best place that was found, so on this face every site can act as the step's edge, and the terraces have no paths of their own. As the precursor lands, a ligand already lets go of much of its hold on the metal, so its binding includes that, and its first barriers aren't those of the whole molecule. Whether a search finds such a form is partly chance, and can make similar precursors' binding differ by over 2 eV. The precursor's carbon has no sink in the model's main runs, so any that stays shuts the face, and limits the growth by assumption. A lack of deposition by the precursor alone, or a window's upper end, is therefore no sign that it's stable. In the other limit, if its carbon can also become graphite with no barrier, which may be too easy, the precursor alone still stops up to 650 °C in rev-vdW-DF2. Other residues, or fragments that don't reach bare C, can still shut the face, so that is no sign of stability either. IrO2 or IrO3 leaves as fast as its vapour pressure in the model allows at 325 and 400 to 650 °C in rev-vdW-DF2; 500 to 650 °C in r²SCAN+rVV10; 325 to 650 °C in optB88-vdW; 75 °C in RPBE. That rate is an upper bound, and the pressure can be several powers of ten off, so any etching, onset or end of growth there is unsure. At 225 °C in optB88-vdW the cycles don't settle, but swing, and their mean is given. Such swings need the model's uniform layer, and may not be real. Up to 400 °C the film is etched as IrO3 in only some functionals (50 to 400 °C in RPBE), so that may be their error. At 50 °C that gas's vapour pressure is about 1e-21 Pa in rev-vdW-DF2, 1e-30 Pa in r²SCAN+rVV10, 1e-22 Pa in optB88-vdW and 1e2 Pa in RPBE. In rev-vdW-DF2 at 50 to 100 and 150 to 475 °C the cycles leave over 1.5 units of adsorbed oxide on each nm². It's crowded by its footprint, a rough rule on which the growth can depend strongly. Near or below the simulated amounts of O*, DFT's layers rebuild the face or react, so their saturation is unsure, and a real face may go on reacting.", "rev-vdW-DF2": 623.0}, {"member": "IrCp(CO)2", "note": "None up to 923 K in RPBE. With shared crowding, none. At 375 °C rev-vdW-DF2 favours solid C after IrCp(CO)2, by 0.92 eV an atom; and IrO2 after O3, by 0.92 eV an atom. The model keeps such atoms on top, for another dose to remove, so a real film may be less pure, or that solid. In the model all sites are alike, and each fragment and top has the best place that was found, so on this face every site can act as the step's edge, and the terraces have no paths of their own. As the precursor lands, a ligand already lets go of much of its hold on the metal, so its binding includes that, and its first barriers aren't those of the whole molecule. Whether a search finds such a form is partly chance, and can make similar precursors' binding differ by over 2 eV. The precursor's carbon has no sink in the model's main runs, so any that stays shuts the face, and limits the growth by assumption. A lack of deposition by the precursor alone, or a window's upper end, is therefore no sign that it's stable. In the other limit, if its carbon can also become graphite with no barrier, which may be too easy, the precursor alone first goes on depositing at 425 °C in rev-vdW-DF2. Only bare C atoms and chains become graphite, so any other fragments can jam the face, and delay that by over 100 K. IrO2 or IrO3 leaves as fast as its vapour pressure in the model allows at 325 and 400 to 650 °C in rev-vdW-DF2; 500 to 650 °C in r²SCAN+rVV10; 325 to 650 °C in optB88-vdW; 75 °C in RPBE. That rate is an upper bound, and the pressure can be several powers of ten off, so any etching, onset or end of growth there is unsure. At 225 to 250 °C in optB88-vdW the cycles don't settle, but swing, and their mean is given. Such swings need the model's uniform layer, and may not be real. Up to 400 °C the film is etched as IrO3 in only some functionals (50 to 400 °C in RPBE), so that may be their error. At 50 °C that gas's vapour pressure is about 1e-21 Pa in rev-vdW-DF2, 1e-30 Pa in r²SCAN+rVV10, 1e-22 Pa in optB88-vdW and 1e2 Pa in RPBE. In rev-vdW-DF2 at 50 to 100 and 175 to 475 °C the cycles leave over 1.5 units of adsorbed oxide on each nm². It's crowded by its footprint, a rough rule on which the growth can depend strongly. Near or below the simulated amounts of O*, DFT's layers rebuild the face or react, so their saturation is unsure, and a real face may go on reacting.", "optB88-vdW": 523.0}]}, {"quantity": "the lowest temperature at which the precursor by itself goes on depositing its metal, or a carbide, nitride, oxide or phosphide of it, in K", "methods_and_checks": ["Our own mean-field simulations of thermal ALD on one face of the film, every 25 °C from 50 to 650 °C, with rate constants from plane-wave DFT: rev-vdW-DF2's structures and vibrations, and each functional's single points. Doses are 10 Pa of the precursor for 2 s and 100 Pa of each co-reactant for 10 s. optB88-vdW is close kin to rev-vdW-DF2, and RPBE has no dispersion, which can give a molecule a false barrier to landing. The model has only the film's own surface and buries free carbon only where a quantity says so, so it can miss the decomposition that ends a real window. It assumes that by-products never return, so that an uphill cycle can run, that a dose of Si or B limits itself, and that just one layer of a compound film can react in a cycle, and mixes freely. It also assumes that H and a co-reactant's own species don't crowd the precursor's, though in DFT's layers they do. Many windows rest on that, so a note gives rev-vdW-DF2's value with shared crowding where it differs. Each cycle has its own list of steps, whose choice can change a carbon-bearing precursor's growth hundreds of times, and decide whether there is any. A full layer can jam, since a step's products need their whole size in it, which can give a false lack of growth. Growth can be very sensitive to those sizes: making one residue 7% smaller cut one cycle's a hundredfold, and giving fragments that differ only in H their own sizes, in place of one, moved some onsets by over 200 K, in several functionals alike. Growth counts as the film's where it's near its composition, the precursor doesn't go on depositing with its residues, and no one foreign solid stays favoured, with over one atom a nm² of its foreign elements on the face, through all the doses (in unlimited growth, the precursor's) of the last cycle, or of most of the last ones where they swing. One usually is after some dose, so a real film may be impure. Growth doesn't count as self-limited where a longer dose of the precursor, or of a co-reactant with Al or Zn, was found to raise the deposit steeply, to several layers. All four functionals put every checked deposition from a halide, a carbonyl or RuO4 too far uphill, by about half of its enthalpy's mean size, so a lack of growth, or etching, may be false even where they agree. This model missed our pass mark against published processes (70% of each outcome right, and temperatures within 50 K, better than guessing their median and 75% in order). So did an earlier version, whose cases guided its changes. It ran at its own doses, on flat faces, and is fitted to no case, but wasn't built blind to any. Growth counted, self-limited or not, at any temperature that the paper tried, unless one foreign solid stayed favoured. The figures are rev-vdW-DF2's. Its new cases are too few for a pass. Of 6 processes that grew the metal, it grew it in 3, but all of those are just old cases with one more dose. In 6 that grew an oxide or a nitride, it grew no metal, but nothing else either. For 7 precursors, its temperatures of decomposition were a mean 219 K from the published ones (42% of the absolute temperature; +162 K with its sign), or 120 K (23%; +40 K) if their carbon can become graphite, against 85 K for guessing their median. Many of the published ones are only upper bounds, and one is disputed. On the old cases, which are no test of the changes, it grew the metal in 19 of the 24 that did (RPBE in 4, and rev-vdW-DF2 in 2 if every adsorbate crowds every other), and wrongly in 3 of the 11 that didn't. It was off by 78 K (16%; +58 K) in 18 lowest reported temperatures of growth, against 47 K for guessing, and by 267 K (50%; +255 K) in 8 of decomposition, or 126 K (24%; +37 K) with graphite, against 86 K. Temperatures outside 50 to 650 °C count as those ends, and without graphite 9 of the 15 precursors didn't decompose below 650 °C. Most of the processes that grew the metal burn the ligands of Ru, Rh or Ir, and none confirms the model's growth from a chloride, or of a silicide or an aluminide. The model also missed our pass mark on published processes for Co, Cu, Ni, Pt, W and four nitrides, with no silicide or aluminide among them. They were listed beforehand, but the model was then changed after runs on closely related cycles, and a few weren't calculated. In rev-vdW-DF2 it grew the metal in 13 of 15 that did (7 if every adsorbate crowds every other, and 4 in RPBE), though two of those were only a Cu precursor's own decomposition. The count stayed at 13 until more of nitrogen's steps were added, which made it 14, but that came after these results had been seen, so the gain is no test. It grew the metal in just 2 of 12 more that had been set aside as poorer tests. It grew a conducting nitride in 2 of 10 that did, and only from 450 °C. Of 28 that gave an oxide, another nitride or nothing, it wrongly grew the conductor in 11 (4 with that crowding), and nothing in 14. With O₂ or O₃ as the only co-reactant, all 12 processes of Co, Cu, Ni and W really gave oxides, but it gave the metal in 7. It was off by a mean 122 K (23% of the absolute temperature; +89 K with its sign) in 11 lowest reported temperatures of growth, most of all on the nitrides, against 79 K for guessing their median. In 11 temperatures of decomposition, many only bounds and none on Cu or Ni, it was off by 264 K (51%; +264 K), or 135 K (26%; +84 K) with graphite, against 66 K. Those figures count as 650 °C the 2 that didn't grow below that, and the 7 that didn't decompose (1 with graphite)."], "members": [{"member": "Ir(C2H4)2(acac)", "note": "No temperature can be given in rev-vdW-DF2, r²SCAN+rVV10, optB88-vdW and RPBE. In the model all sites are alike, and each fragment and top has the best place that was found, so on this face every site can act as the step's edge, and the terraces have no paths of their own. The precursor's carbon has no sink in the model's main runs, so any that stays shuts the face, and limits the growth by assumption. A lack of deposition by the precursor alone, or a window's upper end, is therefore no sign that it's stable. In the other limit, if its carbon can also become graphite with no barrier, which may be too easy, the precursor alone first goes on depositing at 200 °C in rev-vdW-DF2. Only bare C atoms and chains become graphite, so any other fragments can jam the face, and delay that by over 100 K."}, {"member": "Ir(C2H4)2Cp", "note": "No temperature can be given in rev-vdW-DF2, r²SCAN+rVV10, optB88-vdW and RPBE. In the model all sites are alike, and each fragment and top has the best place that was found, so on this face every site can act as the step's edge, and the terraces have no paths of their own. As the precursor lands, a ligand already lets go of much of its hold on the metal, so its binding includes that, and its first barriers aren't those of the whole molecule. Whether a search finds such a form is partly chance, and can make similar precursors' binding differ by over 2 eV. The precursor's carbon has no sink in the model's main runs, so any that stays shuts the face, and limits the growth by assumption. A lack of deposition by the precursor alone, or a window's upper end, is therefore no sign that it's stable. In the other limit, if its carbon can also become graphite with no barrier, which may be too easy, the precursor alone first goes on depositing at 400 °C in rev-vdW-DF2. Only bare C atoms and chains become graphite, so any other fragments can jam the face, and delay that by over 100 K."}, {"member": "Ir(CH2CHCH2)(CO)3", "note": "Perhaps lower in rev-vdW-DF2 and optB88-vdW. With shared crowding, 348 K. In the model all sites are alike, and each fragment and top has the best place that was found, so on this face every site can act as the step's edge, and the terraces have no paths of their own. As the precursor lands, a ligand already lets go of much of its hold on the metal, so its binding includes that, and its first barriers aren't those of the whole molecule. Whether a search finds such a form is partly chance, and can make similar precursors' binding differ by over 2 eV. The precursor's carbon has no sink in the model's main runs, so any that stays shuts the face, and limits the growth by assumption. A lack of deposition by the precursor alone, or a window's upper end, is therefore no sign that it's stable. In the other limit, if its carbon can also become graphite with no barrier, which may be too easy, the precursor alone first goes on depositing at 50 °C in rev-vdW-DF2. Only bare C atoms and chains become graphite, so any other fragments can jam the face, and delay that by over 100 K. Near or below the simulated amounts of O*, DFT's layers rebuild the face or react, so their saturation is unsure, and a real face may go on reacting.", "rev-vdW-DF2": 323.0, "r²SCAN+rVV10": 348.0, "optB88-vdW": 323.0, "RPBE": 498.0}, {"member": "Ir(CH2CHCH2)3", "note": "Perhaps lower in rev-vdW-DF2, r²SCAN+rVV10 and optB88-vdW. In the model all sites are alike, and each fragment and top has the best place that was found, so on this face every site can act as the step's edge, and the terraces have no paths of their own. As the precursor lands, a ligand already lets go of much of its hold on the metal, so its binding includes that, and its first barriers aren't those of the whole molecule. Whether a search finds such a form is partly chance, and can make similar precursors' binding differ by over 2 eV. The precursor's carbon has no sink in the model's main runs, so any that stays shuts the face, and limits the growth by assumption. A lack of deposition by the precursor alone, or a window's upper end, is therefore no sign that it's stable. In the other limit, if its carbon can also become graphite with no barrier, which may be too easy, the precursor alone first goes on depositing at 50 °C in rev-vdW-DF2. Only bare C atoms and chains become graphite, so any other fragments can jam the face, and delay that by over 100 K.", "rev-vdW-DF2": 323.0, "r²SCAN+rVV10": 323.0, "optB88-vdW": 323.0, "RPBE": 523.0}, {"member": "Ir(CH2CHCHCH2)Cp", "note": "No temperature can be given in r²SCAN+rVV10 and RPBE. With shared crowding, none. In the model all sites are alike, and each fragment and top has the best place that was found, so on this face every site can act as the step's edge, and the terraces have no paths of their own. As the precursor lands, a ligand already lets go of much of its hold on the metal, so its binding includes that, and its first barriers aren't those of the whole molecule. Whether a search finds such a form is partly chance, and can make similar precursors' binding differ by over 2 eV. The precursor's carbon has no sink in the model's main runs, so any that stays shuts the face, and limits the growth by assumption. A lack of deposition by the precursor alone, or a window's upper end, is therefore no sign that it's stable. In the other limit, if its carbon can also become graphite with no barrier, which may be too easy, the precursor alone first goes on depositing at 375 °C in rev-vdW-DF2. Only bare C atoms and chains become graphite, so any other fragments can jam the face, and delay that by over 100 K.", "rev-vdW-DF2": 898.0, "optB88-vdW": 848.0}, {"member": "Ir(EtCp)(chd)", "note": "No temperature can be given in r²SCAN+rVV10. Perhaps lower in rev-vdW-DF2 and optB88-vdW. In the model all sites are alike, and each fragment and top has the best place that was found, so on this face every site can act as the step's edge, and the terraces have no paths of their own. As the precursor lands, a ligand already lets go of much of its hold on the metal, so its binding includes that, and its first barriers aren't those of the whole molecule. Whether a search finds such a form is partly chance, and can make similar precursors' binding differ by over 2 eV. The precursor's carbon has no sink in the model's main runs, so any that stays shuts the face, and limits the growth by assumption. A lack of deposition by the precursor alone, or a window's upper end, is therefore no sign that it's stable. In the other limit, if its carbon can also become graphite with no barrier, which may be too easy, the precursor alone first goes on depositing at 50 °C in rev-vdW-DF2. Only bare C atoms and chains become graphite, so any other fragments can jam the face, and delay that by over 100 K.", "rev-vdW-DF2": 323.0, "optB88-vdW": 323.0, "RPBE": 398.0}, {"member": "Ir(EtCp)(cod)", "note": "No temperature can be given in rev-vdW-DF2, r²SCAN+rVV10, optB88-vdW and RPBE. In the model all sites are alike, and each fragment and top has the best place that was found, so on this face every site can act as the step's edge, and the terraces have no paths of their own. As the precursor lands, a ligand already lets go of much of its hold on the metal, so its binding includes that, and its first barriers aren't those of the whole molecule. Whether a search finds such a form is partly chance, and can make similar precursors' binding differ by over 2 eV. The precursor's carbon has no sink in the model's main runs, so any that stays shuts the face, and limits the growth by assumption. A lack of deposition by the precursor alone, or a window's upper end, is therefore no sign that it's stable. In the other limit, if its carbon can also become graphite with no barrier, which may be too easy, the precursor alone first goes on depositing at 375 °C in rev-vdW-DF2. Only bare C atoms and chains become graphite, so any other fragments can jam the face, and delay that by over 100 K."}, {"member": "Ir(MeCp)(chd)", "note": "No temperature can be given in RPBE. In the model all sites are alike, and each fragment and top has the best place that was found, so on this face every site can act as the step's edge, and the terraces have no paths of their own. As the precursor lands, a ligand already lets go of much of its hold on the metal, so its binding includes that, and its first barriers aren't those of the whole molecule. Whether a search finds such a form is partly chance, and can make similar precursors' binding differ by over 2 eV. The precursor's carbon has no sink in the model's main runs, so any that stays shuts the face, and limits the growth by assumption. A lack of deposition by the precursor alone, or a window's upper end, is therefore no sign that it's stable. In the other limit, if its carbon can also become graphite with no barrier, which may be too easy, the precursor alone first goes on depositing at 75 °C in rev-vdW-DF2. Only bare C atoms and chains become graphite, so any other fragments can jam the face, and delay that by over 100 K.", "rev-vdW-DF2": 348.0, "r²SCAN+rVV10": 373.0, "optB88-vdW": 348.0}, {"member": "Ir(MeCp)(cod)", "note": "No temperature can be given in rev-vdW-DF2, r²SCAN+rVV10, optB88-vdW and RPBE. In the model all sites are alike, and each fragment and top has the best place that was found, so on this face every site can act as the step's edge, and the terraces have no paths of their own. As the precursor lands, a ligand already lets go of much of its hold on the metal, so its binding includes that, and its first barriers aren't those of the whole molecule. Whether a search finds such a form is partly chance, and can make similar precursors' binding differ by over 2 eV. The precursor's carbon has no sink in the model's main runs, so any that stays shuts the face, and limits the growth by assumption. A lack of deposition by the precursor alone, or a window's upper end, is therefore no sign that it's stable. In the other limit, if its carbon can also become graphite with no barrier, which may be too easy, the precursor alone first goes on depositing at 375 °C in rev-vdW-DF2. Only bare C atoms and chains become graphite, so any other fragments can jam the face, and delay that by over 100 K."}, {"member": "Ir(acac)(CO)2", "note": "No temperature can be given in RPBE. With shared crowding, 648 K. In the model all sites are alike, and each fragment and top has the best place that was found, so on this face every site can act as the step's edge, and the terraces have no paths of their own. As the precursor lands, a ligand already lets go of much of its hold on the metal, so its binding includes that, and its first barriers aren't those of the whole molecule. Whether a search finds such a form is partly chance, and can make similar precursors' binding differ by over 2 eV. The precursor's carbon has no sink in the model's main runs, so any that stays shuts the face, and limits the growth by assumption. A lack of deposition by the precursor alone, or a window's upper end, is therefore no sign that it's stable. In the other limit, if its carbon can also become graphite with no barrier, which may be too easy, the precursor alone first goes on depositing at 200 °C in rev-vdW-DF2. Only bare C atoms and chains become graphite, so any other fragments can jam the face, and delay that by over 100 K.", "rev-vdW-DF2": 898.0, "r²SCAN+rVV10": 823.0, "optB88-vdW": 523.0}, {"member": "Ir(acac)3", "note": "No temperature can be given in rev-vdW-DF2, r²SCAN+rVV10, optB88-vdW and RPBE. In the model all sites are alike, and each fragment and top has the best place that was found, so on this face every site can act as the step's edge, and the terraces have no paths of their own. The precursor's carbon has no sink in the model's main runs, so any that stays shuts the face, and limits the growth by assumption. A lack of deposition by the precursor alone, or a window's upper end, is therefore no sign that it's stable. In the other limit, if its carbon can also become graphite with no barrier, which may be too easy, the precursor alone first goes on depositing at 250 °C in rev-vdW-DF2. Only bare C atoms and chains become graphite, so any other fragments can jam the face, and delay that by over 100 K. Near or below the simulated amounts of O*, DFT's layers rebuild the face or react, so their saturation is unsure, and a real face may go on reacting."}, {"member": "Ir(cod)Cp", "note": "No temperature can be given in rev-vdW-DF2, r²SCAN+rVV10, optB88-vdW and RPBE. In the model all sites are alike, and each fragment and top has the best place that was found, so on this face every site can act as the step's edge, and the terraces have no paths of their own. As the precursor lands, a ligand already lets go of much of its hold on the metal, so its binding includes that, and its first barriers aren't those of the whole molecule. Whether a search finds such a form is partly chance, and can make similar precursors' binding differ by over 2 eV. The precursor's carbon has no sink in the model's main runs, so any that stays shuts the face, and limits the growth by assumption. A lack of deposition by the precursor alone, or a window's upper end, is therefore no sign that it's stable. In the other limit, if its carbon can also become graphite with no barrier, which may be too easy, the precursor alone first goes on depositing at 400 °C in rev-vdW-DF2. Only bare C atoms and chains become graphite, so any other fragments can jam the face, and delay that by over 100 K."}, {"member": "Ir(hfac)(CO)2", "note": "No temperature can be given in rev-vdW-DF2, r²SCAN+rVV10, optB88-vdW and RPBE. In the model all sites are alike, and each fragment and top has the best place that was found, so on this face every site can act as the step's edge, and the terraces have no paths of their own. As the precursor lands, a ligand already lets go of much of its hold on the metal, so its binding includes that, and its first barriers aren't those of the whole molecule. Whether a search finds such a form is partly chance, and can make similar precursors' binding differ by over 2 eV. The precursor's carbon has no sink in the model's main runs, so any that stays shuts the face, and limits the growth by assumption. A lack of deposition by the precursor alone, or a window's upper end, is therefore no sign that it's stable. In the other limit, if its carbon can also become graphite with no barrier, which may be too easy, the precursor alone still stops up to 650 °C in rev-vdW-DF2. Other residues, or fragments that don't reach bare C, can still shut the face, so that is no sign of stability either. Near or below the simulated amounts of O*, DFT's layers rebuild the face or react, so their saturation is unsure, and a real face may go on reacting."}, {"member": "IrCp(CO)2", "note": "No temperature can be given in rev-vdW-DF2, r²SCAN+rVV10 and RPBE. In the model all sites are alike, and each fragment and top has the best place that was found, so on this face every site can act as the step's edge, and the terraces have no paths of their own. As the precursor lands, a ligand already lets go of much of its hold on the metal, so its binding includes that, and its first barriers aren't those of the whole molecule. Whether a search finds such a form is partly chance, and can make similar precursors' binding differ by over 2 eV. The precursor's carbon has no sink in the model's main runs, so any that stays shuts the face, and limits the growth by assumption. A lack of deposition by the precursor alone, or a window's upper end, is therefore no sign that it's stable. In the other limit, if its carbon can also become graphite with no barrier, which may be too easy, the precursor alone first goes on depositing at 425 °C in rev-vdW-DF2. Only bare C atoms and chains become graphite, so any other fragments can jam the face, and delay that by over 100 K. Near or below the simulated amounts of O*, DFT's layers rebuild the face or react, so their saturation is unsure, and a real face may go on reacting.", "optB88-vdW": 773.0}], "agreement": {"all methods but RPBE": {"on_each_member's_sign": {"agree": 6, "disagree": 0}, "on_each_pair's_order": {"agree": 8, "disagree": 0, "too_close_to_tell": 7}}, "all methods": {"on_each_member's_sign": {"agree": 6, "disagree": 0}, "on_each_pair's_order": {"agree": 8, "disagree": 0, "too_close_to_tell": 7}}, "rev-vdW-DF2 against optB88-vdW": {"on_each_member's_sign": {"agree": 6, "disagree": 0}, "on_each_pair's_order": {"agree": 8, "disagree": 0, "too_close_to_tell": 7}, "mean_difference": 70.8, "mean_absolute_difference_as_percent_of_the_mean_size": 15.8, "mean_absolute_difference_in_changes_between_members_as_percent_of_their_mean_size": 62.3}, "r²SCAN+rVV10 against optB88-vdW": {"on_each_member's_sign": {"agree": 4, "disagree": 0}, "on_each_pair's_order": {"agree": 3, "disagree": 0, "too_close_to_tell": 3}, "mean_difference": 87.5, "mean_absolute_difference_as_percent_of_the_mean_size": 23.1, "mean_absolute_difference_in_changes_between_members_as_percent_of_their_mean_size": 144.0}, "RPBE against optB88-vdW": {"on_each_member's_sign": {"agree": 3, "disagree": 0}, "on_each_pair's_order": {"agree": 0, "disagree": 0, "too_close_to_tell": 3}, "mean_difference": 150.0, "mean_absolute_difference_as_percent_of_the_mean_size": 46.4, "mean_absolute_difference_in_changes_between_members_as_percent_of_their_mean_size": null}}}, {"quantity": "the lowest temperature at which one dose of the precursor by itself leaves a C atom a nm² in broken ligands, in K", "methods_and_checks": ["Our own mean-field simulations of thermal ALD on one face of the film, every 25 °C from 50 to 650 °C, with rate constants from plane-wave DFT: rev-vdW-DF2's structures and vibrations, and each functional's single points. Doses are 10 Pa of the precursor for 2 s and 100 Pa of each co-reactant for 10 s. optB88-vdW is close kin to rev-vdW-DF2, and RPBE has no dispersion, which can give a molecule a false barrier to landing. The model has only the film's own surface and buries free carbon only where a quantity says so, so it can miss the decomposition that ends a real window. It assumes that by-products never return, so that an uphill cycle can run, that a dose of Si or B limits itself, and that just one layer of a compound film can react in a cycle, and mixes freely. It also assumes that H and a co-reactant's own species don't crowd the precursor's, though in DFT's layers they do. Many windows rest on that, so a note gives rev-vdW-DF2's value with shared crowding where it differs. Each cycle has its own list of steps, whose choice can change a carbon-bearing precursor's growth hundreds of times, and decide whether there is any. A full layer can jam, since a step's products need their whole size in it, which can give a false lack of growth. Growth can be very sensitive to those sizes: making one residue 7% smaller cut one cycle's a hundredfold, and giving fragments that differ only in H their own sizes, in place of one, moved some onsets by over 200 K, in several functionals alike. Growth counts as the film's where it's near its composition, the precursor doesn't go on depositing with its residues, and no one foreign solid stays favoured, with over one atom a nm² of its foreign elements on the face, through all the doses (in unlimited growth, the precursor's) of the last cycle, or of most of the last ones where they swing. One usually is after some dose, so a real film may be impure. Growth doesn't count as self-limited where a longer dose of the precursor, or of a co-reactant with Al or Zn, was found to raise the deposit steeply, to several layers. All four functionals put every checked deposition from a halide, a carbonyl or RuO4 too far uphill, by about half of its enthalpy's mean size, so a lack of growth, or etching, may be false even where they agree. This model missed our pass mark against published processes (70% of each outcome right, and temperatures within 50 K, better than guessing their median and 75% in order). So did an earlier version, whose cases guided its changes. It ran at its own doses, on flat faces, and is fitted to no case, but wasn't built blind to any. Growth counted, self-limited or not, at any temperature that the paper tried, unless one foreign solid stayed favoured. The figures are rev-vdW-DF2's. Its new cases are too few for a pass. Of 6 processes that grew the metal, it grew it in 3, but all of those are just old cases with one more dose. In 6 that grew an oxide or a nitride, it grew no metal, but nothing else either. For 7 precursors, its temperatures of decomposition were a mean 219 K from the published ones (42% of the absolute temperature; +162 K with its sign), or 120 K (23%; +40 K) if their carbon can become graphite, against 85 K for guessing their median. Many of the published ones are only upper bounds, and one is disputed. On the old cases, which are no test of the changes, it grew the metal in 19 of the 24 that did (RPBE in 4, and rev-vdW-DF2 in 2 if every adsorbate crowds every other), and wrongly in 3 of the 11 that didn't. It was off by 78 K (16%; +58 K) in 18 lowest reported temperatures of growth, against 47 K for guessing, and by 267 K (50%; +255 K) in 8 of decomposition, or 126 K (24%; +37 K) with graphite, against 86 K. Temperatures outside 50 to 650 °C count as those ends, and without graphite 9 of the 15 precursors didn't decompose below 650 °C. Most of the processes that grew the metal burn the ligands of Ru, Rh or Ir, and none confirms the model's growth from a chloride, or of a silicide or an aluminide. The model also missed our pass mark on published processes for Co, Cu, Ni, Pt, W and four nitrides, with no silicide or aluminide among them. They were listed beforehand, but the model was then changed after runs on closely related cycles, and a few weren't calculated. In rev-vdW-DF2 it grew the metal in 13 of 15 that did (7 if every adsorbate crowds every other, and 4 in RPBE), though two of those were only a Cu precursor's own decomposition. The count stayed at 13 until more of nitrogen's steps were added, which made it 14, but that came after these results had been seen, so the gain is no test. It grew the metal in just 2 of 12 more that had been set aside as poorer tests. It grew a conducting nitride in 2 of 10 that did, and only from 450 °C. Of 28 that gave an oxide, another nitride or nothing, it wrongly grew the conductor in 11 (4 with that crowding), and nothing in 14. With O₂ or O₃ as the only co-reactant, all 12 processes of Co, Cu, Ni and W really gave oxides, but it gave the metal in 7. It was off by a mean 122 K (23% of the absolute temperature; +89 K with its sign) in 11 lowest reported temperatures of growth, most of all on the nitrides, against 79 K for guessing their median. In 11 temperatures of decomposition, many only bounds and none on Cu or Ni, it was off by 264 K (51%; +264 K), or 135 K (26%; +84 K) with graphite, against 66 K. Those figures count as 650 °C the 2 that didn't grow below that, and the 7 that didn't decompose (1 with graphite)."], "members": [{"member": "Ir(C2H4)2(acac)", "note": "Perhaps lower in rev-vdW-DF2, r²SCAN+rVV10, optB88-vdW and RPBE. In the model all sites are alike, and each fragment and top has the best place that was found, so on this face every site can act as the step's edge, and the terraces have no paths of their own. The precursor's carbon has no sink in the model's main runs, so any that stays shuts the face, and limits the growth by assumption. A lack of deposition by the precursor alone, or a window's upper end, is therefore no sign that it's stable. In the other limit, if its carbon can also become graphite with no barrier, which may be too easy, the precursor alone first goes on depositing at 200 °C in rev-vdW-DF2. Only bare C atoms and chains become graphite, so any other fragments can jam the face, and delay that by over 100 K.", "rev-vdW-DF2": 323.0, "r²SCAN+rVV10": 323.0, "optB88-vdW": 323.0, "RPBE": 323.0}, {"member": "Ir(C2H4)2Cp", "note": "Perhaps lower in rev-vdW-DF2, r²SCAN+rVV10, optB88-vdW and RPBE. In the model all sites are alike, and each fragment and top has the best place that was found, so on this face every site can act as the step's edge, and the terraces have no paths of their own. As the precursor lands, a ligand already lets go of much of its hold on the metal, so its binding includes that, and its first barriers aren't those of the whole molecule. Whether a search finds such a form is partly chance, and can make similar precursors' binding differ by over 2 eV. The precursor's carbon has no sink in the model's main runs, so any that stays shuts the face, and limits the growth by assumption. A lack of deposition by the precursor alone, or a window's upper end, is therefore no sign that it's stable. In the other limit, if its carbon can also become graphite with no barrier, which may be too easy, the precursor alone first goes on depositing at 400 °C in rev-vdW-DF2. Only bare C atoms and chains become graphite, so any other fragments can jam the face, and delay that by over 100 K.", "rev-vdW-DF2": 323.0, "r²SCAN+rVV10": 323.0, "optB88-vdW": 323.0, "RPBE": 323.0}, {"member": "Ir(CH2CHCH2)(CO)3", "note": "Perhaps lower in RPBE. With shared crowding, 323 K. In the model all sites are alike, and each fragment and top has the best place that was found, so on this face every site can act as the step's edge, and the terraces have no paths of their own. As the precursor lands, a ligand already lets go of much of its hold on the metal, so its binding includes that, and its first barriers aren't those of the whole molecule. Whether a search finds such a form is partly chance, and can make similar precursors' binding differ by over 2 eV. The precursor's carbon has no sink in the model's main runs, so any that stays shuts the face, and limits the growth by assumption. A lack of deposition by the precursor alone, or a window's upper end, is therefore no sign that it's stable. In the other limit, if its carbon can also become graphite with no barrier, which may be too easy, the precursor alone first goes on depositing at 50 °C in rev-vdW-DF2. Only bare C atoms and chains become graphite, so any other fragments can jam the face, and delay that by over 100 K. Near or below the simulated amounts of O*, DFT's layers rebuild the face or react, so their saturation is unsure, and a real face may go on reacting.", "rev-vdW-DF2": 373.0, "r²SCAN+rVV10": 348.0, "optB88-vdW": 398.0, "RPBE": 323.0}, {"member": "Ir(CH2CHCH2)3", "note": "Perhaps lower in rev-vdW-DF2, r²SCAN+rVV10, optB88-vdW and RPBE. In the model all sites are alike, and each fragment and top has the best place that was found, so on this face every site can act as the step's edge, and the terraces have no paths of their own. As the precursor lands, a ligand already lets go of much of its hold on the metal, so its binding includes that, and its first barriers aren't those of the whole molecule. Whether a search finds such a form is partly chance, and can make similar precursors' binding differ by over 2 eV. The precursor's carbon has no sink in the model's main runs, so any that stays shuts the face, and limits the growth by assumption. A lack of deposition by the precursor alone, or a window's upper end, is therefore no sign that it's stable. In the other limit, if its carbon can also become graphite with no barrier, which may be too easy, the precursor alone first goes on depositing at 50 °C in rev-vdW-DF2. Only bare C atoms and chains become graphite, so any other fragments can jam the face, and delay that by over 100 K.", "rev-vdW-DF2": 323.0, "r²SCAN+rVV10": 323.0, "optB88-vdW": 323.0, "RPBE": 323.0}, {"member": "Ir(CH2CHCHCH2)Cp", "note": "Perhaps lower in rev-vdW-DF2, r²SCAN+rVV10, optB88-vdW and RPBE. In the model all sites are alike, and each fragment and top has the best place that was found, so on this face every site can act as the step's edge, and the terraces have no paths of their own. As the precursor lands, a ligand already lets go of much of its hold on the metal, so its binding includes that, and its first barriers aren't those of the whole molecule. Whether a search finds such a form is partly chance, and can make similar precursors' binding differ by over 2 eV. The precursor's carbon has no sink in the model's main runs, so any that stays shuts the face, and limits the growth by assumption. A lack of deposition by the precursor alone, or a window's upper end, is therefore no sign that it's stable. In the other limit, if its carbon can also become graphite with no barrier, which may be too easy, the precursor alone first goes on depositing at 375 °C in rev-vdW-DF2. Only bare C atoms and chains become graphite, so any other fragments can jam the face, and delay that by over 100 K.", "rev-vdW-DF2": 323.0, "r²SCAN+rVV10": 323.0, "optB88-vdW": 323.0, "RPBE": 323.0}, {"member": "Ir(EtCp)(chd)", "note": "Perhaps lower in rev-vdW-DF2, r²SCAN+rVV10, optB88-vdW and RPBE. In the model all sites are alike, and each fragment and top has the best place that was found, so on this face every site can act as the step's edge, and the terraces have no paths of their own. As the precursor lands, a ligand already lets go of much of its hold on the metal, so its binding includes that, and its first barriers aren't those of the whole molecule. Whether a search finds such a form is partly chance, and can make similar precursors' binding differ by over 2 eV. The precursor's carbon has no sink in the model's main runs, so any that stays shuts the face, and limits the growth by assumption. A lack of deposition by the precursor alone, or a window's upper end, is therefore no sign that it's stable. In the other limit, if its carbon can also become graphite with no barrier, which may be too easy, the precursor alone first goes on depositing at 50 °C in rev-vdW-DF2. Only bare C atoms and chains become graphite, so any other fragments can jam the face, and delay that by over 100 K.", "rev-vdW-DF2": 323.0, "r²SCAN+rVV10": 323.0, "optB88-vdW": 323.0, "RPBE": 323.0}, {"member": "Ir(EtCp)(cod)", "note": "Perhaps lower in rev-vdW-DF2, r²SCAN+rVV10, optB88-vdW and RPBE. In the model all sites are alike, and each fragment and top has the best place that was found, so on this face every site can act as the step's edge, and the terraces have no paths of their own. As the precursor lands, a ligand already lets go of much of its hold on the metal, so its binding includes that, and its first barriers aren't those of the whole molecule. Whether a search finds such a form is partly chance, and can make similar precursors' binding differ by over 2 eV. The precursor's carbon has no sink in the model's main runs, so any that stays shuts the face, and limits the growth by assumption. A lack of deposition by the precursor alone, or a window's upper end, is therefore no sign that it's stable. In the other limit, if its carbon can also become graphite with no barrier, which may be too easy, the precursor alone first goes on depositing at 375 °C in rev-vdW-DF2. Only bare C atoms and chains become graphite, so any other fragments can jam the face, and delay that by over 100 K.", "rev-vdW-DF2": 323.0, "r²SCAN+rVV10": 323.0, "optB88-vdW": 323.0, "RPBE": 323.0}, {"member": "Ir(MeCp)(chd)", "note": "Perhaps lower in rev-vdW-DF2, r²SCAN+rVV10, optB88-vdW and RPBE. In the model all sites are alike, and each fragment and top has the best place that was found, so on this face every site can act as the step's edge, and the terraces have no paths of their own. As the precursor lands, a ligand already lets go of much of its hold on the metal, so its binding includes that, and its first barriers aren't those of the whole molecule. Whether a search finds such a form is partly chance, and can make similar precursors' binding differ by over 2 eV. The precursor's carbon has no sink in the model's main runs, so any that stays shuts the face, and limits the growth by assumption. A lack of deposition by the precursor alone, or a window's upper end, is therefore no sign that it's stable. In the other limit, if its carbon can also become graphite with no barrier, which may be too easy, the precursor alone first goes on depositing at 75 °C in rev-vdW-DF2. Only bare C atoms and chains become graphite, so any other fragments can jam the face, and delay that by over 100 K.", "rev-vdW-DF2": 323.0, "r²SCAN+rVV10": 323.0, "optB88-vdW": 323.0, "RPBE": 323.0}, {"member": "Ir(MeCp)(cod)", "note": "Perhaps lower in rev-vdW-DF2, r²SCAN+rVV10, optB88-vdW and RPBE. In the model all sites are alike, and each fragment and top has the best place that was found, so on this face every site can act as the step's edge, and the terraces have no paths of their own. As the precursor lands, a ligand already lets go of much of its hold on the metal, so its binding includes that, and its first barriers aren't those of the whole molecule. Whether a search finds such a form is partly chance, and can make similar precursors' binding differ by over 2 eV. The precursor's carbon has no sink in the model's main runs, so any that stays shuts the face, and limits the growth by assumption. A lack of deposition by the precursor alone, or a window's upper end, is therefore no sign that it's stable. In the other limit, if its carbon can also become graphite with no barrier, which may be too easy, the precursor alone first goes on depositing at 375 °C in rev-vdW-DF2. Only bare C atoms and chains become graphite, so any other fragments can jam the face, and delay that by over 100 K.", "rev-vdW-DF2": 323.0, "r²SCAN+rVV10": 323.0, "optB88-vdW": 323.0, "RPBE": 323.0}, {"member": "Ir(acac)(CO)2", "note": "Perhaps lower in rev-vdW-DF2, r²SCAN+rVV10, optB88-vdW and RPBE. In the model all sites are alike, and each fragment and top has the best place that was found, so on this face every site can act as the step's edge, and the terraces have no paths of their own. As the precursor lands, a ligand already lets go of much of its hold on the metal, so its binding includes that, and its first barriers aren't those of the whole molecule. Whether a search finds such a form is partly chance, and can make similar precursors' binding differ by over 2 eV. The precursor's carbon has no sink in the model's main runs, so any that stays shuts the face, and limits the growth by assumption. A lack of deposition by the precursor alone, or a window's upper end, is therefore no sign that it's stable. In the other limit, if its carbon can also become graphite with no barrier, which may be too easy, the precursor alone first goes on depositing at 200 °C in rev-vdW-DF2. Only bare C atoms and chains become graphite, so any other fragments can jam the face, and delay that by over 100 K.", "rev-vdW-DF2": 323.0, "r²SCAN+rVV10": 323.0, "optB88-vdW": 323.0, "RPBE": 323.0}, {"member": "Ir(acac)3", "note": "None up to 923 K in RPBE. Perhaps lower in rev-vdW-DF2, r²SCAN+rVV10 and optB88-vdW. In the model all sites are alike, and each fragment and top has the best place that was found, so on this face every site can act as the step's edge, and the terraces have no paths of their own. The precursor's carbon has no sink in the model's main runs, so any that stays shuts the face, and limits the growth by assumption. A lack of deposition by the precursor alone, or a window's upper end, is therefore no sign that it's stable. In the other limit, if its carbon can also become graphite with no barrier, which may be too easy, the precursor alone first goes on depositing at 250 °C in rev-vdW-DF2. Only bare C atoms and chains become graphite, so any other fragments can jam the face, and delay that by over 100 K. Near or below the simulated amounts of O*, DFT's layers rebuild the face or react, so their saturation is unsure, and a real face may go on reacting.", "rev-vdW-DF2": 323.0, "r²SCAN+rVV10": 323.0, "optB88-vdW": 323.0}, {"member": "Ir(cod)Cp", "note": "Perhaps lower in rev-vdW-DF2, r²SCAN+rVV10, optB88-vdW and RPBE. In the model all sites are alike, and each fragment and top has the best place that was found, so on this face every site can act as the step's edge, and the terraces have no paths of their own. As the precursor lands, a ligand already lets go of much of its hold on the metal, so its binding includes that, and its first barriers aren't those of the whole molecule. Whether a search finds such a form is partly chance, and can make similar precursors' binding differ by over 2 eV. The precursor's carbon has no sink in the model's main runs, so any that stays shuts the face, and limits the growth by assumption. A lack of deposition by the precursor alone, or a window's upper end, is therefore no sign that it's stable. In the other limit, if its carbon can also become graphite with no barrier, which may be too easy, the precursor alone first goes on depositing at 400 °C in rev-vdW-DF2. Only bare C atoms and chains become graphite, so any other fragments can jam the face, and delay that by over 100 K.", "rev-vdW-DF2": 323.0, "r²SCAN+rVV10": 323.0, "optB88-vdW": 323.0, "RPBE": 323.0}, {"member": "Ir(hfac)(CO)2", "note": "Perhaps lower in rev-vdW-DF2, r²SCAN+rVV10, optB88-vdW and RPBE. In the model all sites are alike, and each fragment and top has the best place that was found, so on this face every site can act as the step's edge, and the terraces have no paths of their own. As the precursor lands, a ligand already lets go of much of its hold on the metal, so its binding includes that, and its first barriers aren't those of the whole molecule. Whether a search finds such a form is partly chance, and can make similar precursors' binding differ by over 2 eV. The precursor's carbon has no sink in the model's main runs, so any that stays shuts the face, and limits the growth by assumption. A lack of deposition by the precursor alone, or a window's upper end, is therefore no sign that it's stable. In the other limit, if its carbon can also become graphite with no barrier, which may be too easy, the precursor alone still stops up to 650 °C in rev-vdW-DF2. Other residues, or fragments that don't reach bare C, can still shut the face, so that is no sign of stability either. Near or below the simulated amounts of O*, DFT's layers rebuild the face or react, so their saturation is unsure, and a real face may go on reacting.", "rev-vdW-DF2": 323.0, "r²SCAN+rVV10": 323.0, "optB88-vdW": 323.0, "RPBE": 323.0}, {"member": "IrCp(CO)2", "note": "Perhaps lower in rev-vdW-DF2, r²SCAN+rVV10, optB88-vdW and RPBE. In the model all sites are alike, and each fragment and top has the best place that was found, so on this face every site can act as the step's edge, and the terraces have no paths of their own. As the precursor lands, a ligand already lets go of much of its hold on the metal, so its binding includes that, and its first barriers aren't those of the whole molecule. Whether a search finds such a form is partly chance, and can make similar precursors' binding differ by over 2 eV. The precursor's carbon has no sink in the model's main runs, so any that stays shuts the face, and limits the growth by assumption. A lack of deposition by the precursor alone, or a window's upper end, is therefore no sign that it's stable. In the other limit, if its carbon can also become graphite with no barrier, which may be too easy, the precursor alone first goes on depositing at 425 °C in rev-vdW-DF2. Only bare C atoms and chains become graphite, so any other fragments can jam the face, and delay that by over 100 K. Near or below the simulated amounts of O*, DFT's layers rebuild the face or react, so their saturation is unsure, and a real face may go on reacting.", "rev-vdW-DF2": 323.0, "r²SCAN+rVV10": 323.0, "optB88-vdW": 323.0, "RPBE": 323.0}], "agreement": {"all methods but RPBE": {"on_each_member's_sign": {"agree": 14, "disagree": 0}, "on_each_pair's_order": {"agree": 0, "disagree": 0, "too_close_to_tell": 91}}, "all methods": {"on_each_member's_sign": {"agree": 14, "disagree": 0}, "on_each_pair's_order": {"agree": 0, "disagree": 0, "too_close_to_tell": 91}}, "r²SCAN+rVV10 against rev-vdW-DF2": {"on_each_member's_sign": {"agree": 14, "disagree": 0}, "on_each_pair's_order": {"agree": 0, "disagree": 0, "too_close_to_tell": 91}, "mean_difference": -1.79, "mean_absolute_difference_as_percent_of_the_mean_size": 0.5, "mean_absolute_difference_in_changes_between_members_as_percent_of_their_mean_size": null}, "optB88-vdW against rev-vdW-DF2": {"on_each_member's_sign": {"agree": 14, "disagree": 0}, "on_each_pair's_order": {"agree": 13, "disagree": 0, "too_close_to_tell": 78}, "mean_difference": 1.79, "mean_absolute_difference_as_percent_of_the_mean_size": 0.5, "mean_absolute_difference_in_changes_between_members_as_percent_of_their_mean_size": null}, "RPBE against rev-vdW-DF2": {"on_each_member's_sign": {"agree": 13, "disagree": 0}, "on_each_pair's_order": {"agree": 0, "disagree": 0, "too_close_to_tell": 78}, "mean_difference": -3.85, "mean_absolute_difference_as_percent_of_the_mean_size": 1.2, "mean_absolute_difference_in_changes_between_members_as_percent_of_their_mean_size": null}}}, {"quantity": "the lowest temperature at which the precursor by itself goes on depositing if its carbon can also become graphite with no barrier, in K", "methods_and_checks": ["Our own mean-field simulations of thermal ALD on one face of the film, every 25 °C from 50 to 650 °C, with rate constants from plane-wave DFT: rev-vdW-DF2's structures and vibrations, and each functional's single points. Doses are 10 Pa of the precursor for 2 s and 100 Pa of each co-reactant for 10 s. optB88-vdW is close kin to rev-vdW-DF2, and RPBE has no dispersion, which can give a molecule a false barrier to landing. The model has only the film's own surface and buries free carbon only where a quantity says so, so it can miss the decomposition that ends a real window. It assumes that by-products never return, so that an uphill cycle can run, that a dose of Si or B limits itself, and that just one layer of a compound film can react in a cycle, and mixes freely. It also assumes that H and a co-reactant's own species don't crowd the precursor's, though in DFT's layers they do. Many windows rest on that, so a note gives rev-vdW-DF2's value with shared crowding where it differs. Each cycle has its own list of steps, whose choice can change a carbon-bearing precursor's growth hundreds of times, and decide whether there is any. A full layer can jam, since a step's products need their whole size in it, which can give a false lack of growth. Growth can be very sensitive to those sizes: making one residue 7% smaller cut one cycle's a hundredfold, and giving fragments that differ only in H their own sizes, in place of one, moved some onsets by over 200 K, in several functionals alike. Growth counts as the film's where it's near its composition, the precursor doesn't go on depositing with its residues, and no one foreign solid stays favoured, with over one atom a nm² of its foreign elements on the face, through all the doses (in unlimited growth, the precursor's) of the last cycle, or of most of the last ones where they swing. One usually is after some dose, so a real film may be impure. Growth doesn't count as self-limited where a longer dose of the precursor, or of a co-reactant with Al or Zn, was found to raise the deposit steeply, to several layers. All four functionals put every checked deposition from a halide, a carbonyl or RuO4 too far uphill, by about half of its enthalpy's mean size, so a lack of growth, or etching, may be false even where they agree. This model missed our pass mark against published processes (70% of each outcome right, and temperatures within 50 K, better than guessing their median and 75% in order). So did an earlier version, whose cases guided its changes. It ran at its own doses, on flat faces, and is fitted to no case, but wasn't built blind to any. Growth counted, self-limited or not, at any temperature that the paper tried, unless one foreign solid stayed favoured. The figures are rev-vdW-DF2's. Its new cases are too few for a pass. Of 6 processes that grew the metal, it grew it in 3, but all of those are just old cases with one more dose. In 6 that grew an oxide or a nitride, it grew no metal, but nothing else either. For 7 precursors, its temperatures of decomposition were a mean 219 K from the published ones (42% of the absolute temperature; +162 K with its sign), or 120 K (23%; +40 K) if their carbon can become graphite, against 85 K for guessing their median. Many of the published ones are only upper bounds, and one is disputed. On the old cases, which are no test of the changes, it grew the metal in 19 of the 24 that did (RPBE in 4, and rev-vdW-DF2 in 2 if every adsorbate crowds every other), and wrongly in 3 of the 11 that didn't. It was off by 78 K (16%; +58 K) in 18 lowest reported temperatures of growth, against 47 K for guessing, and by 267 K (50%; +255 K) in 8 of decomposition, or 126 K (24%; +37 K) with graphite, against 86 K. Temperatures outside 50 to 650 °C count as those ends, and without graphite 9 of the 15 precursors didn't decompose below 650 °C. Most of the processes that grew the metal burn the ligands of Ru, Rh or Ir, and none confirms the model's growth from a chloride, or of a silicide or an aluminide. The model also missed our pass mark on published processes for Co, Cu, Ni, Pt, W and four nitrides, with no silicide or aluminide among them. They were listed beforehand, but the model was then changed after runs on closely related cycles, and a few weren't calculated. In rev-vdW-DF2 it grew the metal in 13 of 15 that did (7 if every adsorbate crowds every other, and 4 in RPBE), though two of those were only a Cu precursor's own decomposition. The count stayed at 13 until more of nitrogen's steps were added, which made it 14, but that came after these results had been seen, so the gain is no test. It grew the metal in just 2 of 12 more that had been set aside as poorer tests. It grew a conducting nitride in 2 of 10 that did, and only from 450 °C. Of 28 that gave an oxide, another nitride or nothing, it wrongly grew the conductor in 11 (4 with that crowding), and nothing in 14. With O₂ or O₃ as the only co-reactant, all 12 processes of Co, Cu, Ni and W really gave oxides, but it gave the metal in 7. It was off by a mean 122 K (23% of the absolute temperature; +89 K with its sign) in 11 lowest reported temperatures of growth, most of all on the nitrides, against 79 K for guessing their median. In 11 temperatures of decomposition, many only bounds and none on Cu or Ni, it was off by 264 K (51%; +264 K), or 135 K (26%; +84 K) with graphite, against 66 K. Those figures count as 650 °C the 2 that didn't grow below that, and the 7 that didn't decompose (1 with graphite)."], "members": [{"member": "Ir(C2H4)2(acac)", "note": "In the model all sites are alike, and each fragment and top has the best place that was found, so on this face every site can act as the step's edge, and the terraces have no paths of their own. The precursor's carbon has no sink in the model's main runs, so any that stays shuts the face, and limits the growth by assumption. A lack of deposition by the precursor alone, or a window's upper end, is therefore no sign that it's stable. In the other limit, if its carbon can also become graphite with no barrier, which may be too easy, the precursor alone first goes on depositing at 200 °C in rev-vdW-DF2. Only bare C atoms and chains become graphite, so any other fragments can jam the face, and delay that by over 100 K.", "rev-vdW-DF2": 473.0, "r²SCAN+rVV10": 498.0, "optB88-vdW": 498.0, "RPBE": 573.0}, {"member": "Ir(C2H4)2Cp", "note": "Perhaps lower in r²SCAN+rVV10. In the model all sites are alike, and each fragment and top has the best place that was found, so on this face every site can act as the step's edge, and the terraces have no paths of their own. As the precursor lands, a ligand already lets go of much of its hold on the metal, so its binding includes that, and its first barriers aren't those of the whole molecule. Whether a search finds such a form is partly chance, and can make similar precursors' binding differ by over 2 eV. The precursor's carbon has no sink in the model's main runs, so any that stays shuts the face, and limits the growth by assumption. A lack of deposition by the precursor alone, or a window's upper end, is therefore no sign that it's stable. In the other limit, if its carbon can also become graphite with no barrier, which may be too easy, the precursor alone first goes on depositing at 400 °C in rev-vdW-DF2. Only bare C atoms and chains become graphite, so any other fragments can jam the face, and delay that by over 100 K.", "r²SCAN+rVV10": 323.0, "RPBE": 623.0}, {"member": "Ir(CH2CHCH2)(CO)3", "note": "Perhaps lower in rev-vdW-DF2 and optB88-vdW. With shared crowding, 348 K. In the model all sites are alike, and each fragment and top has the best place that was found, so on this face every site can act as the step's edge, and the terraces have no paths of their own. As the precursor lands, a ligand already lets go of much of its hold on the metal, so its binding includes that, and its first barriers aren't those of the whole molecule. Whether a search finds such a form is partly chance, and can make similar precursors' binding differ by over 2 eV. The precursor's carbon has no sink in the model's main runs, so any that stays shuts the face, and limits the growth by assumption. A lack of deposition by the precursor alone, or a window's upper end, is therefore no sign that it's stable. In the other limit, if its carbon can also become graphite with no barrier, which may be too easy, the precursor alone first goes on depositing at 50 °C in rev-vdW-DF2. Only bare C atoms and chains become graphite, so any other fragments can jam the face, and delay that by over 100 K. Near or below the simulated amounts of O*, DFT's layers rebuild the face or react, so their saturation is unsure, and a real face may go on reacting.", "rev-vdW-DF2": 323.0, "r²SCAN+rVV10": 348.0, "optB88-vdW": 323.0, "RPBE": 498.0}, {"member": "Ir(CH2CHCH2)3", "note": "Perhaps lower in rev-vdW-DF2, r²SCAN+rVV10 and optB88-vdW. In the model all sites are alike, and each fragment and top has the best place that was found, so on this face every site can act as the step's edge, and the terraces have no paths of their own. As the precursor lands, a ligand already lets go of much of its hold on the metal, so its binding includes that, and its first barriers aren't those of the whole molecule. Whether a search finds such a form is partly chance, and can make similar precursors' binding differ by over 2 eV. The precursor's carbon has no sink in the model's main runs, so any that stays shuts the face, and limits the growth by assumption. A lack of deposition by the precursor alone, or a window's upper end, is therefore no sign that it's stable. In the other limit, if its carbon can also become graphite with no barrier, which may be too easy, the precursor alone first goes on depositing at 50 °C in rev-vdW-DF2. Only bare C atoms and chains become graphite, so any other fragments can jam the face, and delay that by over 100 K.", "rev-vdW-DF2": 323.0, "r²SCAN+rVV10": 323.0, "optB88-vdW": 323.0, "RPBE": 523.0}, {"member": "Ir(CH2CHCHCH2)Cp", "note": "In the model all sites are alike, and each fragment and top has the best place that was found, so on this face every site can act as the step's edge, and the terraces have no paths of their own. As the precursor lands, a ligand already lets go of much of its hold on the metal, so its binding includes that, and its first barriers aren't those of the whole molecule. Whether a search finds such a form is partly chance, and can make similar precursors' binding differ by over 2 eV. The precursor's carbon has no sink in the model's main runs, so any that stays shuts the face, and limits the growth by assumption. A lack of deposition by the precursor alone, or a window's upper end, is therefore no sign that it's stable. In the other limit, if its carbon can also become graphite with no barrier, which may be too easy, the precursor alone first goes on depositing at 375 °C in rev-vdW-DF2. Only bare C atoms and chains become graphite, so any other fragments can jam the face, and delay that by over 100 K.", "rev-vdW-DF2": 648.0, "optB88-vdW": 623.0, "RPBE": 548.0}, {"member": "Ir(EtCp)(chd)", "note": "Perhaps lower in rev-vdW-DF2 and optB88-vdW. In the model all sites are alike, and each fragment and top has the best place that was found, so on this face every site can act as the step's edge, and the terraces have no paths of their own. As the precursor lands, a ligand already lets go of much of its hold on the metal, so its binding includes that, and its first barriers aren't those of the whole molecule. Whether a search finds such a form is partly chance, and can make similar precursors' binding differ by over 2 eV. The precursor's carbon has no sink in the model's main runs, so any that stays shuts the face, and limits the growth by assumption. A lack of deposition by the precursor alone, or a window's upper end, is therefore no sign that it's stable. In the other limit, if its carbon can also become graphite with no barrier, which may be too easy, the precursor alone first goes on depositing at 50 °C in rev-vdW-DF2. Only bare C atoms and chains become graphite, so any other fragments can jam the face, and delay that by over 100 K.", "rev-vdW-DF2": 323.0, "r²SCAN+rVV10": 748.0, "optB88-vdW": 323.0, "RPBE": 398.0}, {"member": "Ir(EtCp)(cod)", "note": "In the model all sites are alike, and each fragment and top has the best place that was found, so on this face every site can act as the step's edge, and the terraces have no paths of their own. As the precursor lands, a ligand already lets go of much of its hold on the metal, so its binding includes that, and its first barriers aren't those of the whole molecule. Whether a search finds such a form is partly chance, and can make similar precursors' binding differ by over 2 eV. The precursor's carbon has no sink in the model's main runs, so any that stays shuts the face, and limits the growth by assumption. A lack of deposition by the precursor alone, or a window's upper end, is therefore no sign that it's stable. In the other limit, if its carbon can also become graphite with no barrier, which may be too easy, the precursor alone first goes on depositing at 375 °C in rev-vdW-DF2. Only bare C atoms and chains become graphite, so any other fragments can jam the face, and delay that by over 100 K.", "rev-vdW-DF2": 648.0}, {"member": "Ir(MeCp)(chd)", "note": "In the model all sites are alike, and each fragment and top has the best place that was found, so on this face every site can act as the step's edge, and the terraces have no paths of their own. As the precursor lands, a ligand already lets go of much of its hold on the metal, so its binding includes that, and its first barriers aren't those of the whole molecule. Whether a search finds such a form is partly chance, and can make similar precursors' binding differ by over 2 eV. The precursor's carbon has no sink in the model's main runs, so any that stays shuts the face, and limits the growth by assumption. A lack of deposition by the precursor alone, or a window's upper end, is therefore no sign that it's stable. In the other limit, if its carbon can also become graphite with no barrier, which may be too easy, the precursor alone first goes on depositing at 75 °C in rev-vdW-DF2. Only bare C atoms and chains become graphite, so any other fragments can jam the face, and delay that by over 100 K.", "rev-vdW-DF2": 348.0, "r²SCAN+rVV10": 373.0, "optB88-vdW": 348.0, "RPBE": 498.0}, {"member": "Ir(MeCp)(cod)", "note": "In the model all sites are alike, and each fragment and top has the best place that was found, so on this face every site can act as the step's edge, and the terraces have no paths of their own. As the precursor lands, a ligand already lets go of much of its hold on the metal, so its binding includes that, and its first barriers aren't those of the whole molecule. Whether a search finds such a form is partly chance, and can make similar precursors' binding differ by over 2 eV. The precursor's carbon has no sink in the model's main runs, so any that stays shuts the face, and limits the growth by assumption. A lack of deposition by the precursor alone, or a window's upper end, is therefore no sign that it's stable. In the other limit, if its carbon can also become graphite with no barrier, which may be too easy, the precursor alone first goes on depositing at 375 °C in rev-vdW-DF2. Only bare C atoms and chains become graphite, so any other fragments can jam the face, and delay that by over 100 K.", "rev-vdW-DF2": 648.0, "optB88-vdW": 648.0, "RPBE": 548.0}, {"member": "Ir(acac)(CO)2", "note": "In the model all sites are alike, and each fragment and top has the best place that was found, so on this face every site can act as the step's edge, and the terraces have no paths of their own. As the precursor lands, a ligand already lets go of much of its hold on the metal, so its binding includes that, and its first barriers aren't those of the whole molecule. Whether a search finds such a form is partly chance, and can make similar precursors' binding differ by over 2 eV. The precursor's carbon has no sink in the model's main runs, so any that stays shuts the face, and limits the growth by assumption. A lack of deposition by the precursor alone, or a window's upper end, is therefore no sign that it's stable. In the other limit, if its carbon can also become graphite with no barrier, which may be too easy, the precursor alone first goes on depositing at 200 °C in rev-vdW-DF2. Only bare C atoms and chains become graphite, so any other fragments can jam the face, and delay that by over 100 K.", "rev-vdW-DF2": 473.0, "r²SCAN+rVV10": 498.0, "optB88-vdW": 498.0}, {"member": "Ir(acac)3", "note": "No temperature can be given in RPBE. In the model all sites are alike, and each fragment and top has the best place that was found, so on this face every site can act as the step's edge, and the terraces have no paths of their own. The precursor's carbon has no sink in the model's main runs, so any that stays shuts the face, and limits the growth by assumption. A lack of deposition by the precursor alone, or a window's upper end, is therefore no sign that it's stable. In the other limit, if its carbon can also become graphite with no barrier, which may be too easy, the precursor alone first goes on depositing at 250 °C in rev-vdW-DF2. Only bare C atoms and chains become graphite, so any other fragments can jam the face, and delay that by over 100 K. Near or below the simulated amounts of O*, DFT's layers rebuild the face or react, so their saturation is unsure, and a real face may go on reacting.", "rev-vdW-DF2": 523.0, "r²SCAN+rVV10": 548.0, "optB88-vdW": 498.0}, {"member": "Ir(cod)Cp", "note": "With shared crowding, 648 K. In the model all sites are alike, and each fragment and top has the best place that was found, so on this face every site can act as the step's edge, and the terraces have no paths of their own. As the precursor lands, a ligand already lets go of much of its hold on the metal, so its binding includes that, and its first barriers aren't those of the whole molecule. Whether a search finds such a form is partly chance, and can make similar precursors' binding differ by over 2 eV. The precursor's carbon has no sink in the model's main runs, so any that stays shuts the face, and limits the growth by assumption. A lack of deposition by the precursor alone, or a window's upper end, is therefore no sign that it's stable. In the other limit, if its carbon can also become graphite with no barrier, which may be too easy, the precursor alone first goes on depositing at 400 °C in rev-vdW-DF2. Only bare C atoms and chains become graphite, so any other fragments can jam the face, and delay that by over 100 K.", "RPBE": 573.0}, {"member": "Ir(hfac)(CO)2", "note": "No temperature can be given in rev-vdW-DF2, optB88-vdW and RPBE. In the model all sites are alike, and each fragment and top has the best place that was found, so on this face every site can act as the step's edge, and the terraces have no paths of their own. As the precursor lands, a ligand already lets go of much of its hold on the metal, so its binding includes that, and its first barriers aren't those of the whole molecule. Whether a search finds such a form is partly chance, and can make similar precursors' binding differ by over 2 eV. The precursor's carbon has no sink in the model's main runs, so any that stays shuts the face, and limits the growth by assumption. A lack of deposition by the precursor alone, or a window's upper end, is therefore no sign that it's stable. In the other limit, if its carbon can also become graphite with no barrier, which may be too easy, the precursor alone still stops up to 650 °C in rev-vdW-DF2. Other residues, or fragments that don't reach bare C, can still shut the face, so that is no sign of stability either. Near or below the simulated amounts of O*, DFT's layers rebuild the face or react, so their saturation is unsure, and a real face may go on reacting.", "r²SCAN+rVV10": 923.0}, {"member": "IrCp(CO)2", "note": "In the model all sites are alike, and each fragment and top has the best place that was found, so on this face every site can act as the step's edge, and the terraces have no paths of their own. As the precursor lands, a ligand already lets go of much of its hold on the metal, so its binding includes that, and its first barriers aren't those of the whole molecule. Whether a search finds such a form is partly chance, and can make similar precursors' binding differ by over 2 eV. The precursor's carbon has no sink in the model's main runs, so any that stays shuts the face, and limits the growth by assumption. A lack of deposition by the precursor alone, or a window's upper end, is therefore no sign that it's stable. In the other limit, if its carbon can also become graphite with no barrier, which may be too easy, the precursor alone first goes on depositing at 425 °C in rev-vdW-DF2. Only bare C atoms and chains become graphite, so any other fragments can jam the face, and delay that by over 100 K. Near or below the simulated amounts of O*, DFT's layers rebuild the face or react, so their saturation is unsure, and a real face may go on reacting.", "RPBE": 648.0}]}, {"quantity": "the width of the film's window of self-limited growth up to 400 °C, in K (25 for each temperature in it)", "methods_and_checks": ["Our own mean-field simulations of thermal ALD on one face of the film, every 25 °C from 50 to 650 °C, with rate constants from plane-wave DFT: rev-vdW-DF2's structures and vibrations, and each functional's single points. Doses are 10 Pa of the precursor for 2 s and 100 Pa of each co-reactant for 10 s. optB88-vdW is close kin to rev-vdW-DF2, and RPBE has no dispersion, which can give a molecule a false barrier to landing. The model has only the film's own surface and buries free carbon only where a quantity says so, so it can miss the decomposition that ends a real window. It assumes that by-products never return, so that an uphill cycle can run, that a dose of Si or B limits itself, and that just one layer of a compound film can react in a cycle, and mixes freely. It also assumes that H and a co-reactant's own species don't crowd the precursor's, though in DFT's layers they do. Many windows rest on that, so a note gives rev-vdW-DF2's value with shared crowding where it differs. Each cycle has its own list of steps, whose choice can change a carbon-bearing precursor's growth hundreds of times, and decide whether there is any. A full layer can jam, since a step's products need their whole size in it, which can give a false lack of growth. Growth can be very sensitive to those sizes: making one residue 7% smaller cut one cycle's a hundredfold, and giving fragments that differ only in H their own sizes, in place of one, moved some onsets by over 200 K, in several functionals alike. Growth counts as the film's where it's near its composition, the precursor doesn't go on depositing with its residues, and no one foreign solid stays favoured, with over one atom a nm² of its foreign elements on the face, through all the doses (in unlimited growth, the precursor's) of the last cycle, or of most of the last ones where they swing. One usually is after some dose, so a real film may be impure. Growth doesn't count as self-limited where a longer dose of the precursor, or of a co-reactant with Al or Zn, was found to raise the deposit steeply, to several layers. All four functionals put every checked deposition from a halide, a carbonyl or RuO4 too far uphill, by about half of its enthalpy's mean size, so a lack of growth, or etching, may be false even where they agree. This model missed our pass mark against published processes (70% of each outcome right, and temperatures within 50 K, better than guessing their median and 75% in order). So did an earlier version, whose cases guided its changes. It ran at its own doses, on flat faces, and is fitted to no case, but wasn't built blind to any. Growth counted, self-limited or not, at any temperature that the paper tried, unless one foreign solid stayed favoured. The figures are rev-vdW-DF2's. Its new cases are too few for a pass. Of 6 processes that grew the metal, it grew it in 3, but all of those are just old cases with one more dose. In 6 that grew an oxide or a nitride, it grew no metal, but nothing else either. For 7 precursors, its temperatures of decomposition were a mean 219 K from the published ones (42% of the absolute temperature; +162 K with its sign), or 120 K (23%; +40 K) if their carbon can become graphite, against 85 K for guessing their median. Many of the published ones are only upper bounds, and one is disputed. On the old cases, which are no test of the changes, it grew the metal in 19 of the 24 that did (RPBE in 4, and rev-vdW-DF2 in 2 if every adsorbate crowds every other), and wrongly in 3 of the 11 that didn't. It was off by 78 K (16%; +58 K) in 18 lowest reported temperatures of growth, against 47 K for guessing, and by 267 K (50%; +255 K) in 8 of decomposition, or 126 K (24%; +37 K) with graphite, against 86 K. Temperatures outside 50 to 650 °C count as those ends, and without graphite 9 of the 15 precursors didn't decompose below 650 °C. Most of the processes that grew the metal burn the ligands of Ru, Rh or Ir, and none confirms the model's growth from a chloride, or of a silicide or an aluminide. The model also missed our pass mark on published processes for Co, Cu, Ni, Pt, W and four nitrides, with no silicide or aluminide among them. They were listed beforehand, but the model was then changed after runs on closely related cycles, and a few weren't calculated. In rev-vdW-DF2 it grew the metal in 13 of 15 that did (7 if every adsorbate crowds every other, and 4 in RPBE), though two of those were only a Cu precursor's own decomposition. The count stayed at 13 until more of nitrogen's steps were added, which made it 14, but that came after these results had been seen, so the gain is no test. It grew the metal in just 2 of 12 more that had been set aside as poorer tests. It grew a conducting nitride in 2 of 10 that did, and only from 450 °C. Of 28 that gave an oxide, another nitride or nothing, it wrongly grew the conductor in 11 (4 with that crowding), and nothing in 14. With O₂ or O₃ as the only co-reactant, all 12 processes of Co, Cu, Ni and W really gave oxides, but it gave the metal in 7. It was off by a mean 122 K (23% of the absolute temperature; +89 K with its sign) in 11 lowest reported temperatures of growth, most of all on the nitrides, against 79 K for guessing their median. In 11 temperatures of decomposition, many only bounds and none on Cu or Ni, it was off by 264 K (51%; +264 K), or 135 K (26%; +84 K) with graphite, against 66 K. Those figures count as 650 °C the 2 that didn't grow below that, and the 7 that didn't decompose (1 with graphite)."], "members": [{"member": "Ir(C2H4)2(acac)", "note": "With shared crowding, 25 K. The precursor's own deposition leaves 0 K of rev-vdW-DF2's window if its carbon can also become graphite with no barrier. At 300 °C rev-vdW-DF2 favours solid C after Ir(C2H4)2(acac), by 1.05 eV an atom; and IrO2 after O3, by 1.06 eV an atom. The model keeps such atoms on top, for another dose to remove, so a real film may be less pure, or that solid. In the model all sites are alike, and each fragment and top has the best place that was found, so on this face every site can act as the step's edge, and the terraces have no paths of their own. The precursor's carbon has no sink in the model's main runs, so any that stays shuts the face, and limits the growth by assumption. A lack of deposition by the precursor alone, or a window's upper end, is therefore no sign that it's stable. In the other limit, if its carbon can also become graphite with no barrier, which may be too easy, the precursor alone first goes on depositing at 200 °C in rev-vdW-DF2. Only bare C atoms and chains become graphite, so any other fragments can jam the face, and delay that by over 100 K. IrO2 or IrO3 leaves as fast as its vapour pressure in the model allows at 325 and 400 to 650 °C in rev-vdW-DF2; 500 to 650 °C in r²SCAN+rVV10; 325 to 650 °C in optB88-vdW; 75 °C in RPBE. That rate is an upper bound, and the pressure can be several powers of ten off, so any etching, onset or end of growth there is unsure. Up to 400 °C the film is etched as IrO3 in only some functionals (400 °C in rev-vdW-DF2; 50 to 400 °C in RPBE), so that may be their error. At 50 °C that gas's vapour pressure is about 1e-21 Pa in rev-vdW-DF2, 1e-30 Pa in r²SCAN+rVV10, 1e-22 Pa in optB88-vdW and 1e2 Pa in RPBE. In rev-vdW-DF2 at 50 to 100 and 175 to 475 °C the cycles leave over 1.5 units of adsorbed oxide on each nm². It's crowded by its footprint, a rough rule on which the growth can depend strongly.", "rev-vdW-DF2": 200.0, "r²SCAN+rVV10": 225.0, "optB88-vdW": 200.0, "RPBE": 0.0}, {"member": "Ir(C2H4)2Cp", "note": "With shared crowding, 0 K. At 325 °C rev-vdW-DF2 favours solid C after Ir(C2H4)2Cp, by 0.95 eV an atom; and IrO2 after O3, by 1.00 eV an atom. The model keeps such atoms on top, for another dose to remove, so a real film may be less pure, or that solid. In the model all sites are alike, and each fragment and top has the best place that was found, so on this face every site can act as the step's edge, and the terraces have no paths of their own. As the precursor lands, a ligand already lets go of much of its hold on the metal, so its binding includes that, and its first barriers aren't those of the whole molecule. Whether a search finds such a form is partly chance, and can make similar precursors' binding differ by over 2 eV. The precursor's carbon has no sink in the model's main runs, so any that stays shuts the face, and limits the growth by assumption. A lack of deposition by the precursor alone, or a window's upper end, is therefore no sign that it's stable. In the other limit, if its carbon can also become graphite with no barrier, which may be too easy, the precursor alone first goes on depositing at 400 °C in rev-vdW-DF2. Only bare C atoms and chains become graphite, so any other fragments can jam the face, and delay that by over 100 K. IrO2 or IrO3 leaves as fast as its vapour pressure in the model allows at 325 and 400 to 650 °C in rev-vdW-DF2; 500 to 650 °C in r²SCAN+rVV10; 325 to 650 °C in optB88-vdW; 75 °C in RPBE. That rate is an upper bound, and the pressure can be several powers of ten off, so any etching, onset or end of growth there is unsure. At 225 °C in optB88-vdW the cycles don't settle, but swing, and their mean is given. Such swings need the model's uniform layer, and may not be real. Up to 400 °C the film is etched as IrO3 in only some functionals (400 °C in rev-vdW-DF2; 50 to 400 °C in RPBE), so that may be their error. At 50 °C that gas's vapour pressure is about 1e-21 Pa in rev-vdW-DF2, 1e-30 Pa in r²SCAN+rVV10, 1e-22 Pa in optB88-vdW and 1e2 Pa in RPBE. In rev-vdW-DF2 at 50 to 100 and 175 to 475 °C the cycles leave over 1.5 units of adsorbed oxide on each nm². It's crowded by its footprint, a rough rule on which the growth can depend strongly. Near or below the simulated amounts of O*, DFT's layers rebuild the face or react, so their saturation is unsure, and a real face may go on reacting.", "rev-vdW-DF2": 125.0, "r²SCAN+rVV10": 50.0, "optB88-vdW": 175.0, "RPBE": 0.0}, {"member": "Ir(CH2CHCH2)(CO)3", "note": "With shared crowding, 0 K. At 250 °C, in most or all of the last cycles, rev-vdW-DF2 favours solid C after Ir(CH2CHCH2)(CO)3, by 1.16 eV an atom; and IrO2 after O3, by 1.14 eV an atom. The model keeps such atoms on top, for another dose to remove, so a real film may be less pure, or that solid. In the model all sites are alike, and each fragment and top has the best place that was found, so on this face every site can act as the step's edge, and the terraces have no paths of their own. As the precursor lands, a ligand already lets go of much of its hold on the metal, so its binding includes that, and its first barriers aren't those of the whole molecule. Whether a search finds such a form is partly chance, and can make similar precursors' binding differ by over 2 eV. The precursor's carbon has no sink in the model's main runs, so any that stays shuts the face, and limits the growth by assumption. A lack of deposition by the precursor alone, or a window's upper end, is therefore no sign that it's stable. In the other limit, if its carbon can also become graphite with no barrier, which may be too easy, the precursor alone first goes on depositing at 50 °C in rev-vdW-DF2. Only bare C atoms and chains become graphite, so any other fragments can jam the face, and delay that by over 100 K. IrO2 or IrO3 leaves as fast as its vapour pressure in the model allows at 325 and 400 to 650 °C in rev-vdW-DF2; 500 to 650 °C in r²SCAN+rVV10; 325 to 650 °C in optB88-vdW; 75 °C in RPBE. That rate is an upper bound, and the pressure can be several powers of ten off, so any etching, onset or end of growth there is unsure. Growth counts as self-limited at 175 to 250 °C in rev-vdW-DF2; 175 to 250 °C in optB88-vdW, though it's unlimited at a lower temperature. Only thresholds tell the two apart, so it may still rise in step with the dose. At 225 °C in rev-vdW-DF2; 250 °C in r²SCAN+rVV10 the cycles don't settle, but swing, and their mean is given. Such swings need the model's uniform layer, and may not be real. Up to 400 °C the film is etched as IrO3 in only some functionals (50 to 400 °C in RPBE), so that may be their error. At 50 °C that gas's vapour pressure is about 1e-21 Pa in rev-vdW-DF2, 1e-30 Pa in r²SCAN+rVV10, 1e-22 Pa in optB88-vdW and 1e2 Pa in RPBE. In rev-vdW-DF2 at 50 to 100 and 175 to 475 °C the cycles leave over 1.5 units of adsorbed oxide on each nm². It's crowded by its footprint, a rough rule on which the growth can depend strongly. Near or below the simulated amounts of O*, DFT's layers rebuild the face or react, so their saturation is unsure, and a real face may go on reacting.", "rev-vdW-DF2": 50.0, "r²SCAN+rVV10": 75.0, "optB88-vdW": 0.0, "RPBE": 0.0}, {"member": "Ir(CH2CHCH2)3", "note": "With shared crowding, 0 K. The precursor's own deposition leaves 50 K of rev-vdW-DF2's window if its carbon can also become graphite with no barrier. At 275 °C rev-vdW-DF2 favours solid C after Ir(CH2CHCH2)3, by 1.13 eV an atom; and IrO2 after O3, by 1.11 eV an atom. The model keeps such atoms on top, for another dose to remove, so a real film may be less pure, or that solid. In the model all sites are alike, and each fragment and top has the best place that was found, so on this face every site can act as the step's edge, and the terraces have no paths of their own. As the precursor lands, a ligand already lets go of much of its hold on the metal, so its binding includes that, and its first barriers aren't those of the whole molecule. Whether a search finds such a form is partly chance, and can make similar precursors' binding differ by over 2 eV. The precursor's carbon has no sink in the model's main runs, so any that stays shuts the face, and limits the growth by assumption. A lack of deposition by the precursor alone, or a window's upper end, is therefore no sign that it's stable. In the other limit, if its carbon can also become graphite with no barrier, which may be too easy, the precursor alone first goes on depositing at 50 °C in rev-vdW-DF2. Only bare C atoms and chains become graphite, so any other fragments can jam the face, and delay that by over 100 K. IrO2 or IrO3 leaves as fast as its vapour pressure in the model allows at 325 and 400 to 650 °C in rev-vdW-DF2; 500 to 650 °C in r²SCAN+rVV10; 325 to 650 °C in optB88-vdW; 75 °C in RPBE. That rate is an upper bound, and the pressure can be several powers of ten off, so any etching, onset or end of growth there is unsure. Growth counts as self-limited at 325 °C in r²SCAN+rVV10; 300 °C in optB88-vdW, though it's unlimited at a lower temperature. Only thresholds tell the two apart, so it may still rise in step with the dose. At 250 °C in rev-vdW-DF2; 250 to 275 °C in r²SCAN+rVV10; 250 °C in optB88-vdW the cycles don't settle, but swing, and their mean is given. Such swings need the model's uniform layer, and may not be real. Up to 400 °C the film is etched as IrO3 in only some functionals (50 to 400 °C in RPBE), so that may be their error. At 50 °C that gas's vapour pressure is about 1e-21 Pa in rev-vdW-DF2, 1e-30 Pa in r²SCAN+rVV10, 1e-22 Pa in optB88-vdW and 1e2 Pa in RPBE. In rev-vdW-DF2 at 50 to 100 and 175 to 475 °C the cycles leave over 1.5 units of adsorbed oxide on each nm². It's crowded by its footprint, a rough rule on which the growth can depend strongly. Near or below the simulated amounts of O*, DFT's layers rebuild the face or react, so their saturation is unsure, and a real face may go on reacting.", "rev-vdW-DF2": 75.0, "r²SCAN+rVV10": 50.0, "optB88-vdW": 50.0, "RPBE": 0.0}, {"member": "Ir(CH2CHCHCH2)Cp", "note": "With shared crowding, 0 K. The precursor's own deposition leaves 100 K of rev-vdW-DF2's window if its carbon can also become graphite with no barrier. At 325 °C rev-vdW-DF2 favours solid C after Ir(CH2CHCHCH2)Cp, by 0.89 eV an atom; and IrO2 after O3, by 1.00 eV an atom. The model keeps such atoms on top, for another dose to remove, so a real film may be less pure, or that solid. In the model all sites are alike, and each fragment and top has the best place that was found, so on this face every site can act as the step's edge, and the terraces have no paths of their own. As the precursor lands, a ligand already lets go of much of its hold on the metal, so its binding includes that, and its first barriers aren't those of the whole molecule. Whether a search finds such a form is partly chance, and can make similar precursors' binding differ by over 2 eV. The precursor's carbon has no sink in the model's main runs, so any that stays shuts the face, and limits the growth by assumption. A lack of deposition by the precursor alone, or a window's upper end, is therefore no sign that it's stable. In the other limit, if its carbon can also become graphite with no barrier, which may be too easy, the precursor alone first goes on depositing at 375 °C in rev-vdW-DF2. Only bare C atoms and chains become graphite, so any other fragments can jam the face, and delay that by over 100 K. IrO2 or IrO3 leaves as fast as its vapour pressure in the model allows at 325 and 400 to 650 °C in rev-vdW-DF2; 500 to 650 °C in r²SCAN+rVV10; 325 to 650 °C in optB88-vdW; 75 °C in RPBE. That rate is an upper bound, and the pressure can be several powers of ten off, so any etching, onset or end of growth there is unsure. Up to 400 °C the film is etched as IrO3 in only some functionals (400 °C in rev-vdW-DF2; 50 to 400 °C in RPBE), so that may be their error. At 50 °C that gas's vapour pressure is about 1e-21 Pa in rev-vdW-DF2, 1e-30 Pa in r²SCAN+rVV10, 1e-22 Pa in optB88-vdW and 1e2 Pa in RPBE. In rev-vdW-DF2 at 50 to 100 and 150 to 475 °C the cycles leave over 1.5 units of adsorbed oxide on each nm². It's crowded by its footprint, a rough rule on which the growth can depend strongly. Near or below the simulated amounts of O*, DFT's layers rebuild the face or react, so their saturation is unsure, and a real face may go on reacting.", "rev-vdW-DF2": 125.0, "r²SCAN+rVV10": 100.0, "optB88-vdW": 225.0, "RPBE": 0.0}, {"member": "Ir(EtCp)(chd)", "note": "In the model all sites are alike, and each fragment and top has the best place that was found, so on this face every site can act as the step's edge, and the terraces have no paths of their own. As the precursor lands, a ligand already lets go of much of its hold on the metal, so its binding includes that, and its first barriers aren't those of the whole molecule. Whether a search finds such a form is partly chance, and can make similar precursors' binding differ by over 2 eV. The precursor's carbon has no sink in the model's main runs, so any that stays shuts the face, and limits the growth by assumption. A lack of deposition by the precursor alone, or a window's upper end, is therefore no sign that it's stable. In the other limit, if its carbon can also become graphite with no barrier, which may be too easy, the precursor alone first goes on depositing at 50 °C in rev-vdW-DF2. Only bare C atoms and chains become graphite, so any other fragments can jam the face, and delay that by over 100 K. IrO2 or IrO3 leaves as fast as its vapour pressure in the model allows at 325 and 400 to 650 °C in rev-vdW-DF2; 500 to 650 °C in r²SCAN+rVV10; 325 to 650 °C in optB88-vdW; 75 °C in RPBE. That rate is an upper bound, and the pressure can be several powers of ten off, so any etching, onset or end of growth there is unsure. At 200 °C in optB88-vdW the cycles don't settle, but swing, and their mean is given. Such swings need the model's uniform layer, and may not be real. Up to 400 °C the film is etched as IrO3 in only some functionals (400 °C in rev-vdW-DF2; 400 °C in optB88-vdW; 50 to 400 °C in RPBE), so that may be their error. At 50 °C that gas's vapour pressure is about 1e-21 Pa in rev-vdW-DF2, 1e-30 Pa in r²SCAN+rVV10, 1e-22 Pa in optB88-vdW and 1e2 Pa in RPBE. In rev-vdW-DF2 at 50 to 100 and 175 to 475 °C the cycles leave over 1.5 units of adsorbed oxide on each nm². It's crowded by its footprint, a rough rule on which the growth can depend strongly. Near or below the simulated amounts of O*, DFT's layers rebuild the face or react, so their saturation is unsure, and a real face may go on reacting.", "rev-vdW-DF2": 0.0, "optB88-vdW": 0.0, "RPBE": 0.0}, {"member": "Ir(EtCp)(cod)", "note": "With shared crowding, 0 K. The precursor's own deposition leaves 25 K of rev-vdW-DF2's window if its carbon can also become graphite with no barrier. At 375 °C rev-vdW-DF2 favours solid C after Ir(EtCp)(cod), by 0.73 eV an atom; and IrO2 after O3, by 0.92 eV an atom. The model keeps such atoms on top, for another dose to remove, so a real film may be less pure, or that solid. In the model all sites are alike, and each fragment and top has the best place that was found, so on this face every site can act as the step's edge, and the terraces have no paths of their own. As the precursor lands, a ligand already lets go of much of its hold on the metal, so its binding includes that, and its first barriers aren't those of the whole molecule. Whether a search finds such a form is partly chance, and can make similar precursors' binding differ by over 2 eV. The precursor's carbon has no sink in the model's main runs, so any that stays shuts the face, and limits the growth by assumption. A lack of deposition by the precursor alone, or a window's upper end, is therefore no sign that it's stable. In the other limit, if its carbon can also become graphite with no barrier, which may be too easy, the precursor alone first goes on depositing at 375 °C in rev-vdW-DF2. Only bare C atoms and chains become graphite, so any other fragments can jam the face, and delay that by over 100 K. IrO2 or IrO3 leaves as fast as its vapour pressure in the model allows at 325 and 400 to 650 °C in rev-vdW-DF2; 500 to 650 °C in r²SCAN+rVV10; 325 to 350 and 400 to 650 °C in optB88-vdW; 75 °C in RPBE. That rate is an upper bound, and the pressure can be several powers of ten off, so any etching, onset or end of growth there is unsure. At 150 and 375 °C in r²SCAN+rVV10; 225 °C in optB88-vdW the cycles don't settle, but swing, and their mean is given. Such swings need the model's uniform layer, and may not be real. Up to 400 °C the film is etched as IrO3 in only some functionals (400 °C in rev-vdW-DF2; 400 °C in optB88-vdW; 50 to 400 °C in RPBE), so that may be their error. At 50 °C that gas's vapour pressure is about 1e-21 Pa in rev-vdW-DF2, 1e-30 Pa in r²SCAN+rVV10, 1e-22 Pa in optB88-vdW and 1e2 Pa in RPBE. In rev-vdW-DF2 at 50 to 75, 125 and 175 to 475 °C the cycles leave over 1.5 units of adsorbed oxide on each nm². It's crowded by its footprint, a rough rule on which the growth can depend strongly. Near or below the simulated amounts of O*, DFT's layers rebuild the face or react, so their saturation is unsure, and a real face may go on reacting.", "rev-vdW-DF2": 50.0, "r²SCAN+rVV10": 50.0, "optB88-vdW": 50.0, "RPBE": 0.0}, {"member": "Ir(MeCp)(chd)", "note": "With shared crowding, 0 K. At 350 °C rev-vdW-DF2 favours solid C after Ir(MeCp)(chd), by 0.75 eV an atom; and IrO2 after O3, by 0.96 eV an atom. The model keeps such atoms on top, for another dose to remove, so a real film may be less pure, or that solid. In the model all sites are alike, and each fragment and top has the best place that was found, so on this face every site can act as the step's edge, and the terraces have no paths of their own. As the precursor lands, a ligand already lets go of much of its hold on the metal, so its binding includes that, and its first barriers aren't those of the whole molecule. Whether a search finds such a form is partly chance, and can make similar precursors' binding differ by over 2 eV. The precursor's carbon has no sink in the model's main runs, so any that stays shuts the face, and limits the growth by assumption. A lack of deposition by the precursor alone, or a window's upper end, is therefore no sign that it's stable. In the other limit, if its carbon can also become graphite with no barrier, which may be too easy, the precursor alone first goes on depositing at 75 °C in rev-vdW-DF2. Only bare C atoms and chains become graphite, so any other fragments can jam the face, and delay that by over 100 K. IrO2 or IrO3 leaves as fast as its vapour pressure in the model allows at 325 and 400 to 650 °C in rev-vdW-DF2; 500 to 650 °C in r²SCAN+rVV10; 325 to 650 °C in optB88-vdW; 75 °C in RPBE. That rate is an upper bound, and the pressure can be several powers of ten off, so any etching, onset or end of growth there is unsure. Growth counts as self-limited at 325 °C in rev-vdW-DF2; 525 to 600 °C in r²SCAN+rVV10, though it's unlimited at a lower temperature. Only thresholds tell the two apart, so it may still rise in step with the dose. At 375 °C in r²SCAN+rVV10, where no growth is given, Ir starts to deposit within 200 more cycles, though perhaps not as the pure film. A functional was run so long at one temperature at most, so growth may start late at others too. At 275 °C in optB88-vdW the cycles don't settle, but swing, and their mean is given. Such swings need the model's uniform layer, and may not be real. Up to 400 °C the film is etched as IrO3 in only some functionals (50 to 400 °C in RPBE), so that may be their error. At 50 °C that gas's vapour pressure is about 1e-21 Pa in rev-vdW-DF2, 1e-30 Pa in r²SCAN+rVV10, 1e-22 Pa in optB88-vdW and 1e2 Pa in RPBE. In rev-vdW-DF2 at 50 to 75 and 150 to 475 °C the cycles leave over 1.5 units of adsorbed oxide on each nm². It's crowded by its footprint, a rough rule on which the growth can depend strongly. Near or below the simulated amounts of O*, DFT's layers rebuild the face or react, so their saturation is unsure, and a real face may go on reacting.", "optB88-vdW": 0.0, "RPBE": 0.0}, {"member": "Ir(MeCp)(cod)", "note": "With shared crowding, 0 K. The precursor's own deposition leaves 150 K of rev-vdW-DF2's window if its carbon can also become graphite with no barrier. At 300 °C rev-vdW-DF2 favours solid C after Ir(MeCp)(cod), by 0.86 eV an atom; and IrO2 after O3, by 1.06 eV an atom. The model keeps such atoms on top, for another dose to remove, so a real film may be less pure, or that solid. In the model all sites are alike, and each fragment and top has the best place that was found, so on this face every site can act as the step's edge, and the terraces have no paths of their own. As the precursor lands, a ligand already lets go of much of its hold on the metal, so its binding includes that, and its first barriers aren't those of the whole molecule. Whether a search finds such a form is partly chance, and can make similar precursors' binding differ by over 2 eV. The precursor's carbon has no sink in the model's main runs, so any that stays shuts the face, and limits the growth by assumption. A lack of deposition by the precursor alone, or a window's upper end, is therefore no sign that it's stable. In the other limit, if its carbon can also become graphite with no barrier, which may be too easy, the precursor alone first goes on depositing at 375 °C in rev-vdW-DF2. Only bare C atoms and chains become graphite, so any other fragments can jam the face, and delay that by over 100 K. IrO2 or IrO3 leaves as fast as its vapour pressure in the model allows at 325 and 400 to 650 °C in rev-vdW-DF2; 500 to 650 °C in r²SCAN+rVV10; 325 to 650 °C in optB88-vdW; 75 °C in RPBE. That rate is an upper bound, and the pressure can be several powers of ten off, so any etching, onset or end of growth there is unsure. At 275 °C in r²SCAN+rVV10; 200 °C in optB88-vdW the cycles don't settle, but swing, and their mean is given. Such swings need the model's uniform layer, and may not be real. Up to 400 °C the film is etched as IrO3 in only some functionals (400 °C in rev-vdW-DF2; 400 °C in optB88-vdW; 50 to 400 °C in RPBE), so that may be their error. At 50 °C that gas's vapour pressure is about 1e-21 Pa in rev-vdW-DF2, 1e-30 Pa in r²SCAN+rVV10, 1e-22 Pa in optB88-vdW and 1e2 Pa in RPBE. In rev-vdW-DF2 at 50 to 75, 125, 175 to 225 and 325 to 475 °C the cycles leave over 1.5 units of adsorbed oxide on each nm². It's crowded by its footprint, a rough rule on which the growth can depend strongly. Near or below the simulated amounts of O*, DFT's layers rebuild the face or react, so their saturation is unsure, and a real face may go on reacting.", "rev-vdW-DF2": 175.0, "r²SCAN+rVV10": 175.0, "optB88-vdW": 175.0, "RPBE": 0.0}, {"member": "Ir(acac)(CO)2", "note": "With shared crowding, 25 K. The precursor's own deposition leaves 0 K of rev-vdW-DF2's window if its carbon can also become graphite with no barrier. At 300 °C rev-vdW-DF2 favours solid C after Ir(acac)(CO)2, by 1.11 eV an atom; and IrO2 after O3, by 1.06 eV an atom. The model keeps such atoms on top, for another dose to remove, so a real film may be less pure, or that solid. In the model all sites are alike, and each fragment and top has the best place that was found, so on this face every site can act as the step's edge, and the terraces have no paths of their own. As the precursor lands, a ligand already lets go of much of its hold on the metal, so its binding includes that, and its first barriers aren't those of the whole molecule. Whether a search finds such a form is partly chance, and can make similar precursors' binding differ by over 2 eV. The precursor's carbon has no sink in the model's main runs, so any that stays shuts the face, and limits the growth by assumption. A lack of deposition by the precursor alone, or a window's upper end, is therefore no sign that it's stable. In the other limit, if its carbon can also become graphite with no barrier, which may be too easy, the precursor alone first goes on depositing at 200 °C in rev-vdW-DF2. Only bare C atoms and chains become graphite, so any other fragments can jam the face, and delay that by over 100 K. IrO2 or IrO3 leaves as fast as its vapour pressure in the model allows at 325 and 400 to 650 °C in rev-vdW-DF2; 500 to 650 °C in r²SCAN+rVV10; 325 to 650 °C in optB88-vdW; 75 °C in RPBE. That rate is an upper bound, and the pressure can be several powers of ten off, so any etching, onset or end of growth there is unsure. Up to 400 °C the film is etched as IrO3 in only some functionals (400 °C in rev-vdW-DF2; 50 to 400 °C in RPBE), so that may be their error. At 50 °C that gas's vapour pressure is about 1e-21 Pa in rev-vdW-DF2, 1e-30 Pa in r²SCAN+rVV10, 1e-22 Pa in optB88-vdW and 1e2 Pa in RPBE. In rev-vdW-DF2 at 50 to 100 and 150 to 475 °C the cycles leave over 1.5 units of adsorbed oxide on each nm². It's crowded by its footprint, a rough rule on which the growth can depend strongly.", "rev-vdW-DF2": 200.0, "r²SCAN+rVV10": 225.0, "optB88-vdW": 50.0, "RPBE": 0.0}, {"member": "Ir(acac)3", "note": "With shared crowding, 0 K. The precursor's own deposition leaves 50 K of rev-vdW-DF2's window if its carbon can also become graphite with no barrier. At 300 °C rev-vdW-DF2 favours solid C after Ir(acac)3, by 0.64 eV an atom; and IrO2 after O3, by 1.06 eV an atom. The model keeps such atoms on top, for another dose to remove, so a real film may be less pure, or that solid. In the model all sites are alike, and each fragment and top has the best place that was found, so on this face every site can act as the step's edge, and the terraces have no paths of their own. The precursor's carbon has no sink in the model's main runs, so any that stays shuts the face, and limits the growth by assumption. A lack of deposition by the precursor alone, or a window's upper end, is therefore no sign that it's stable. In the other limit, if its carbon can also become graphite with no barrier, which may be too easy, the precursor alone first goes on depositing at 250 °C in rev-vdW-DF2. Only bare C atoms and chains become graphite, so any other fragments can jam the face, and delay that by over 100 K. IrO2 or IrO3 leaves as fast as its vapour pressure in the model allows at 325 and 400 to 650 °C in rev-vdW-DF2; 500 to 650 °C in r²SCAN+rVV10; 325 to 650 °C in optB88-vdW; 75 °C in RPBE. That rate is an upper bound, and the pressure can be several powers of ten off, so any etching, onset or end of growth there is unsure. Up to 400 °C the film is etched as IrO3 in only some functionals (400 °C in rev-vdW-DF2; 400 °C in optB88-vdW; 50 to 400 °C in RPBE), so that may be their error. At 50 °C that gas's vapour pressure is about 1e-21 Pa in rev-vdW-DF2, 1e-30 Pa in r²SCAN+rVV10, 1e-22 Pa in optB88-vdW and 1e2 Pa in RPBE. In rev-vdW-DF2 at 50 to 75 and 150 to 475 °C the cycles leave over 1.5 units of adsorbed oxide on each nm². It's crowded by its footprint, a rough rule on which the growth can depend strongly. Near or below the simulated amounts of O*, DFT's layers rebuild the face or react, so their saturation is unsure, and a real face may go on reacting.", "rev-vdW-DF2": 200.0, "r²SCAN+rVV10": 250.0, "optB88-vdW": 175.0, "RPBE": 0.0}, {"member": "Ir(cod)Cp", "note": "With shared crowding, 0 K. At 325 °C rev-vdW-DF2 favours solid C after Ir(cod)Cp, by 1.30 eV an atom; and IrO2 after O3, by 1.00 eV an atom. The model keeps such atoms on top, for another dose to remove, so a real film may be less pure, or that solid. In the model all sites are alike, and each fragment and top has the best place that was found, so on this face every site can act as the step's edge, and the terraces have no paths of their own. As the precursor lands, a ligand already lets go of much of its hold on the metal, so its binding includes that, and its first barriers aren't those of the whole molecule. Whether a search finds such a form is partly chance, and can make similar precursors' binding differ by over 2 eV. The precursor's carbon has no sink in the model's main runs, so any that stays shuts the face, and limits the growth by assumption. A lack of deposition by the precursor alone, or a window's upper end, is therefore no sign that it's stable. In the other limit, if its carbon can also become graphite with no barrier, which may be too easy, the precursor alone first goes on depositing at 400 °C in rev-vdW-DF2. Only bare C atoms and chains become graphite, so any other fragments can jam the face, and delay that by over 100 K. IrO2 or IrO3 leaves as fast as its vapour pressure in the model allows at 325 and 400 to 650 °C in rev-vdW-DF2; 500 to 650 °C in r²SCAN+rVV10; 325 to 650 °C in optB88-vdW; 75 °C in RPBE. That rate is an upper bound, and the pressure can be several powers of ten off, so any etching, onset or end of growth there is unsure. At 250 to 300 °C in rev-vdW-DF2; 150 °C in r²SCAN+rVV10 the cycles don't settle, but swing, and their mean is given. Such swings need the model's uniform layer, and may not be real. Up to 400 °C the film is etched as IrO3 in only some functionals (400 °C in rev-vdW-DF2; 50 to 400 °C in RPBE), so that may be their error. At 50 °C that gas's vapour pressure is about 1e-21 Pa in rev-vdW-DF2, 1e-30 Pa in r²SCAN+rVV10, 1e-22 Pa in optB88-vdW and 1e2 Pa in RPBE. In rev-vdW-DF2 at 50 to 75, 125 to 275 and 350 to 475 °C the cycles leave over 1.5 units of adsorbed oxide on each nm². It's crowded by its footprint, a rough rule on which the growth can depend strongly.", "rev-vdW-DF2": 150.0, "r²SCAN+rVV10": 100.0, "optB88-vdW": 175.0, "RPBE": 0.0}, {"member": "Ir(hfac)(CO)2", "note": "With shared crowding, 25 K. At 375 °C rev-vdW-DF2 favours solid C after Ir(hfac)(CO)2, by 0.21 eV an atom; and IrO2 after O3, by 0.92 eV an atom. The model keeps such atoms on top, for another dose to remove, so a real film may be less pure, or that solid. In the model all sites are alike, and each fragment and top has the best place that was found, so on this face every site can act as the step's edge, and the terraces have no paths of their own. As the precursor lands, a ligand already lets go of much of its hold on the metal, so its binding includes that, and its first barriers aren't those of the whole molecule. Whether a search finds such a form is partly chance, and can make similar precursors' binding differ by over 2 eV. The precursor's carbon has no sink in the model's main runs, so any that stays shuts the face, and limits the growth by assumption. A lack of deposition by the precursor alone, or a window's upper end, is therefore no sign that it's stable. In the other limit, if its carbon can also become graphite with no barrier, which may be too easy, the precursor alone still stops up to 650 °C in rev-vdW-DF2. Other residues, or fragments that don't reach bare C, can still shut the face, so that is no sign of stability either. IrO2 or IrO3 leaves as fast as its vapour pressure in the model allows at 325 and 400 to 650 °C in rev-vdW-DF2; 500 to 650 °C in r²SCAN+rVV10; 325 to 650 °C in optB88-vdW; 75 °C in RPBE. That rate is an upper bound, and the pressure can be several powers of ten off, so any etching, onset or end of growth there is unsure. At 225 °C in optB88-vdW the cycles don't settle, but swing, and their mean is given. Such swings need the model's uniform layer, and may not be real. Up to 400 °C the film is etched as IrO3 in only some functionals (50 to 400 °C in RPBE), so that may be their error. At 50 °C that gas's vapour pressure is about 1e-21 Pa in rev-vdW-DF2, 1e-30 Pa in r²SCAN+rVV10, 1e-22 Pa in optB88-vdW and 1e2 Pa in RPBE. In rev-vdW-DF2 at 50 to 100 and 150 to 475 °C the cycles leave over 1.5 units of adsorbed oxide on each nm². It's crowded by its footprint, a rough rule on which the growth can depend strongly. Near or below the simulated amounts of O*, DFT's layers rebuild the face or react, so their saturation is unsure, and a real face may go on reacting.", "rev-vdW-DF2": 50.0, "optB88-vdW": 100.0, "RPBE": 0.0}, {"member": "IrCp(CO)2", "note": "With shared crowding, 0 K. At 375 °C rev-vdW-DF2 favours solid C after IrCp(CO)2, by 0.92 eV an atom; and IrO2 after O3, by 0.92 eV an atom. The model keeps such atoms on top, for another dose to remove, so a real film may be less pure, or that solid. In the model all sites are alike, and each fragment and top has the best place that was found, so on this face every site can act as the step's edge, and the terraces have no paths of their own. As the precursor lands, a ligand already lets go of much of its hold on the metal, so its binding includes that, and its first barriers aren't those of the whole molecule. Whether a search finds such a form is partly chance, and can make similar precursors' binding differ by over 2 eV. The precursor's carbon has no sink in the model's main runs, so any that stays shuts the face, and limits the growth by assumption. A lack of deposition by the precursor alone, or a window's upper end, is therefore no sign that it's stable. In the other limit, if its carbon can also become graphite with no barrier, which may be too easy, the precursor alone first goes on depositing at 425 °C in rev-vdW-DF2. Only bare C atoms and chains become graphite, so any other fragments can jam the face, and delay that by over 100 K. IrO2 or IrO3 leaves as fast as its vapour pressure in the model allows at 325 and 400 to 650 °C in rev-vdW-DF2; 500 to 650 °C in r²SCAN+rVV10; 325 to 650 °C in optB88-vdW; 75 °C in RPBE. That rate is an upper bound, and the pressure can be several powers of ten off, so any etching, onset or end of growth there is unsure. At 225 to 250 °C in optB88-vdW the cycles don't settle, but swing, and their mean is given. Such swings need the model's uniform layer, and may not be real. Up to 400 °C the film is etched as IrO3 in only some functionals (50 to 400 °C in RPBE), so that may be their error. At 50 °C that gas's vapour pressure is about 1e-21 Pa in rev-vdW-DF2, 1e-30 Pa in r²SCAN+rVV10, 1e-22 Pa in optB88-vdW and 1e2 Pa in RPBE. In rev-vdW-DF2 at 50 to 100 and 175 to 475 °C the cycles leave over 1.5 units of adsorbed oxide on each nm². It's crowded by its footprint, a rough rule on which the growth can depend strongly. Near or below the simulated amounts of O*, DFT's layers rebuild the face or react, so their saturation is unsure, and a real face may go on reacting.", "rev-vdW-DF2": 100.0, "optB88-vdW": 175.0, "RPBE": 0.0}]}]}